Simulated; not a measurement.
{"series": "Thermal ALD on Ru(0001) with HI and then H2", "what_changes": "the metal's precursor", "about": "These values are gathered from the members' own records, and the series may have further members that aren't given here. A pair of members is compared in the methods that have both. The methods disagree on it if two put it in opposite orders, each by more than any stated margin, and it's otherwise too close to tell if one is within that margin. Signs are counted likewise. A percentage is null where the mean size is within the margin. Agreement between methods doesn't show that they're right.", "quantities": [{"quantity": "the lowest temperature at which the film grows, limited or not, in K", "methods_and_checks": ["Our own mean-field simulations of thermal ALD on one face of the film, every 25 °C from 50 to 650 °C, with rate constants from plane-wave DFT: rev-vdW-DF2's structures and vibrations, and each functional's single points. Doses are 10 Pa of the precursor for 2 s and 100 Pa of each co-reactant for 10 s. optB88-vdW is close kin to rev-vdW-DF2, and RPBE has no dispersion, which can give a molecule a false barrier to landing. The model has only the film's own surface and buries free carbon only where a quantity says so, so it can miss the decomposition that ends a real window. It assumes that by-products never return, so that an uphill cycle can run, that a dose of Si or B limits itself, and that just one layer of a compound film can react in a cycle, and mixes freely. It also assumes that H and a co-reactant's own species don't crowd the precursor's, though in DFT's layers they do. Many windows rest on that, so a note gives rev-vdW-DF2's value with shared crowding where it differs. Each cycle has its own list of steps, whose choice can change a carbon-bearing precursor's growth hundreds of times, and decide whether there is any. A full layer can jam, since a step's products need their whole size in it, which can give a false lack of growth. Growth can be very sensitive to those sizes: making one residue 7% smaller cut one cycle's a hundredfold, and giving fragments that differ only in H their own sizes, in place of one, moved some onsets by over 200 K, in several functionals alike. Growth counts as the film's where it's near its composition, the precursor doesn't go on depositing with its residues, and no one foreign solid stays favoured, with over one atom a nm² of its foreign elements on the face, through all the doses (in unlimited growth, the precursor's) of the last cycle, or of most of the last ones where they swing. One usually is after some dose, so a real film may be impure. Growth doesn't count as self-limited where a longer dose of the precursor, or of a co-reactant with Al or Zn, was found to raise the deposit steeply, to several layers. All four functionals put every checked deposition from a halide, a carbonyl or RuO4 too far uphill, by about half of its enthalpy's mean size, so a lack of growth, or etching, may be false even where they agree. This model missed our pass mark against published processes (70% of each outcome right, and temperatures within 50 K, better than guessing their median and 75% in order). So did an earlier version, whose cases guided its changes. It ran at its own doses, on flat faces, and is fitted to no case, but wasn't built blind to any. Growth counted, self-limited or not, at any temperature that the paper tried, unless one foreign solid stayed favoured. The figures are rev-vdW-DF2's. Its new cases are too few for a pass. Of 6 processes that grew the metal, it grew it in 3, but all of those are just old cases with one more dose. In 6 that grew an oxide or a nitride, it grew no metal, but nothing else either. For 7 precursors, its temperatures of decomposition were a mean 219 K from the published ones (42% of the absolute temperature; +162 K with its sign), or 120 K (23%; +40 K) if their carbon can become graphite, against 85 K for guessing their median. Many of the published ones are only upper bounds, and one is disputed. On the old cases, which are no test of the changes, it grew the metal in 19 of the 24 that did (RPBE in 4, and rev-vdW-DF2 in 2 if every adsorbate crowds every other), and wrongly in 3 of the 11 that didn't. It was off by 78 K (16%; +58 K) in 18 lowest reported temperatures of growth, against 47 K for guessing, and by 267 K (50%; +255 K) in 8 of decomposition, or 126 K (24%; +37 K) with graphite, against 86 K. Temperatures outside 50 to 650 °C count as those ends, and without graphite 9 of the 15 precursors didn't decompose below 650 °C. Most of the processes that grew the metal burn the ligands of Ru, Rh or Ir, and none confirms the model's growth from a chloride, or of a silicide or an aluminide. The model also missed our pass mark on published processes for Co, Cu, Ni, Pt, W and four nitrides, with no silicide or aluminide among them. They were listed beforehand, but the model was then changed after runs on closely related cycles, and a few weren't calculated. In rev-vdW-DF2 it grew the metal in 13 of 15 that did (7 if every adsorbate crowds every other, and 4 in RPBE), though two of those were only a Cu precursor's own decomposition. The count stayed at 13 until more of nitrogen's steps were added, which made it 14, but that came after these results had been seen, so the gain is no test. It grew the metal in just 2 of 12 more that had been set aside as poorer tests. It grew a conducting nitride in 2 of 10 that did, and only from 450 °C. Of 28 that gave an oxide, another nitride or nothing, it wrongly grew the conductor in 11 (4 with that crowding), and nothing in 14. With O₂ or O₃ as the only co-reactant, all 12 processes of Co, Cu, Ni and W really gave oxides, but it gave the metal in 7. It was off by a mean 122 K (23% of the absolute temperature; +89 K with its sign) in 11 lowest reported temperatures of growth, most of all on the nitrides, against 79 K for guessing their median. In 11 temperatures of decomposition, many only bounds and none on Cu or Ni, it was off by 264 K (51%; +264 K), or 135 K (26%; +84 K) with graphite, against 66 K. Those figures count as 650 °C the 2 that didn't grow below that, and the 7 that didn't decompose (1 with graphite)."], "members": [{"member": "Ru(C2H5)Cp(CO)2", "note": "None up to 923 K in rev-vdW-DF2, r²SCAN+rVV10, optB88-vdW and RPBE. How much of it would form wasn't calculated. The precursor's carbon has no sink in the model's main runs, so any that stays shuts the face, and limits the growth by assumption. A lack of deposition by the precursor alone, or a window's upper end, is therefore no sign that it's stable. In the other limit, if its carbon can also become graphite with no barrier, which may be too easy, the precursor alone first goes on depositing at 375 °C in rev-vdW-DF2. Only bare C atoms and chains become graphite, so any other fragments can jam the face, and delay that by over 100 K. Such swings need the model's uniform layer, and may not be real."}, {"member": "Ru(C6H6)(chd)", "note": "None up to 923 K in rev-vdW-DF2, optB88-vdW and RPBE. How much of it would form wasn't calculated. The precursor's carbon has no sink in the model's main runs, so any that stays shuts the face, and limits the growth by assumption. A lack of deposition by the precursor alone, or a window's upper end, is therefore no sign that it's stable. In the other limit, if its carbon can also become graphite with no barrier, which may be too easy, the precursor alone first goes on depositing at 50 °C in rev-vdW-DF2. Only bare C atoms and chains become graphite, so any other fragments can jam the face, and delay that by over 100 K. Only thresholds tell the two apart, so it may still rise in step with the dose. ", "r²SCAN+rVV10": 923.0}, {"member": "Ru(C6H6)(tmm)", "note": "None up to 923 K in rev-vdW-DF2, optB88-vdW and RPBE. The cycles already deposit from 423 K in rev-vdW-DF2 (solid C), 523 K in r²SCAN+rVV10 (solid C) and 498 K in optB88-vdW (solid C), and only the favouring of that solid keeps this from counting. How much of it would form wasn't calculated. The precursor's carbon has no sink in the model's main runs, so any that stays shuts the face, and limits the growth by assumption. A lack of deposition by the precursor alone, or a window's upper end, is therefore no sign that it's stable. Only bare C atoms and chains become graphite, so any other fragments can jam the face, and delay that by over 100 K.", "r²SCAN+rVV10": 573.0}, {"member": "Ru(CH2CHCH2)2(cod)", "note": "None up to 923 K in rev-vdW-DF2, r²SCAN+rVV10, optB88-vdW and RPBE. The cycles already deposit from 723 K in rev-vdW-DF2 (solid C), 673 K in r²SCAN+rVV10 (solid C) and 673 K in optB88-vdW (solid C), and only the favouring of that solid keeps this from counting. How much of it would form wasn't calculated. The precursor's carbon has no sink in the model's main runs, so any that stays shuts the face, and limits the growth by assumption. A lack of deposition by the precursor alone, or a window's upper end, is therefore no sign that it's stable. In the other limit, if its carbon can also become graphite with no barrier, which may be too easy, the precursor alone first goes on depositing at 350 °C in rev-vdW-DF2. Only bare C atoms and chains become graphite, so any other fragments can jam the face, and delay that by over 100 K."}, {"member": "Ru(CH2CHCHCH2)(CO)3", "note": "None up to 923 K in rev-vdW-DF2 and optB88-vdW. The cycles already deposit from 598 K in rev-vdW-DF2 (solid C), 598 K in optB88-vdW (solid C) and 498 K in RPBE (solid C), and only the favouring of that solid keeps this from counting. How much of it would form wasn't calculated. As the precursor lands, a ligand already lets go of much of its hold on the metal, so its binding includes that, and its first barriers aren't those of the whole molecule. Whether a search finds such a form is partly chance, and can make similar precursors' binding differ by over 2 eV. The precursor's carbon has no sink in the model's main runs, so any that stays shuts the face, and limits the growth by assumption. A lack of deposition by the precursor alone, or a window's upper end, is therefore no sign that it's stable. In the other limit, if its carbon can also become graphite with no barrier, which may be too easy, the precursor alone first goes on depositing at 250 °C in rev-vdW-DF2. Only bare C atoms and chains become graphite, so any other fragments can jam the face, and delay that by over 100 K.", "RPBE": 923.0}, {"member": "Ru(CH2CHCHCH2)(PhEt)", "note": "None up to 923 K in rev-vdW-DF2 and optB88-vdW. The cycles already deposit from 573 K in rev-vdW-DF2 (solid C), 548 K in r²SCAN+rVV10 (solid C), 523 K in optB88-vdW (solid C) and 873 K in RPBE (solid C), and only the favouring of that solid keeps this from counting. How much of it would form wasn't calculated. As the precursor lands, a ligand already lets go of much of its hold on the metal, so its binding includes that, and its first barriers aren't those of the whole molecule. Whether a search finds such a form is partly chance, and can make similar precursors' binding differ by over 2 eV. The precursor's carbon has no sink in the model's main runs, so any that stays shuts the face, and limits the growth by assumption. A lack of deposition by the precursor alone, or a window's upper end, is therefore no sign that it's stable. In the other limit, if its carbon can also become graphite with no barrier, which may be too easy, the precursor alone first goes on depositing at 200 °C in rev-vdW-DF2. Only bare C atoms and chains become graphite, so any other fragments can jam the face, and delay that by over 100 K.", "r²SCAN+rVV10": 673.0, "RPBE": 923.0}, {"member": "Ru(CH3)Cp(CO)2", "note": "None up to 923 K in rev-vdW-DF2, r²SCAN+rVV10 and optB88-vdW. The cycles already deposit from 648 K in rev-vdW-DF2 (solid C), 648 K in r²SCAN+rVV10 (solid C), 648 K in optB88-vdW (solid C) and 573 K in RPBE (solid C), and only the favouring of that solid keeps this from counting. How much of it would form wasn't calculated. The precursor's carbon has no sink in the model's main runs, so any that stays shuts the face, and limits the growth by assumption. A lack of deposition by the precursor alone, or a window's upper end, is therefore no sign that it's stable. In the other limit, if its carbon can also become graphite with no barrier, which may be too easy, the precursor alone first goes on depositing at 400 °C in rev-vdW-DF2. Only bare C atoms and chains become graphite, so any other fragments can jam the face, and delay that by over 100 K. At 350 °C in rev-vdW-DF2; 350 to 375 °C in optB88-vdW the cycles don't settle, but swing, and their mean is given. Such swings need the model's uniform layer, and may not be real.", "RPBE": 923.0}, {"member": "Ru(CO)5", "note": "Perhaps lower in optB88-vdW and RPBE. The precursor's carbon has no sink in the model's main runs, so any that stays shuts the face, and limits the growth by assumption. A lack of deposition by the precursor alone, or a window's upper end, is therefore no sign that it's stable. In the other limit, if its carbon can also become graphite with no barrier, which may be too easy, the precursor alone first goes on depositing at 75 °C in rev-vdW-DF2. Only bare C atoms and chains become graphite, so any other fragments can jam the face, and delay that by over 100 K. Only thresholds tell the two apart, so it may still rise in step with the dose.", "rev-vdW-DF2": 348.0}, {"member": "Ru(EtCp)(dmpd)", "note": "None up to 923 K in rev-vdW-DF2, r²SCAN+rVV10, optB88-vdW and RPBE. How much of it would form wasn't calculated. The precursor's carbon has no sink in the model's main runs, so any that stays shuts the face, and limits the growth by assumption. A lack of deposition by the precursor alone, or a window's upper end, is therefore no sign that it's stable. In the other limit, if its carbon can also become graphite with no barrier, which may be too easy, the precursor alone first goes on depositing at 250 °C in rev-vdW-DF2. Only bare C atoms and chains become graphite, so any other fragments can jam the face, and delay that by over 100 K."}, {"member": "Ru(EtCp)2", "note": "None up to 923 K in rev-vdW-DF2, r²SCAN+rVV10, optB88-vdW and RPBE. The cycles already deposit from 723 K in rev-vdW-DF2 (solid C), 598 K in r²SCAN+rVV10 (solid C) and 673 K in optB88-vdW (solid C), and only the favouring of that solid keeps this from counting. How much of it would form wasn't calculated. The precursor's carbon has no sink in the model's main runs, so any that stays shuts the face, and limits the growth by assumption. A lack of deposition by the precursor alone, or a window's upper end, is therefore no sign that it's stable. In the other limit, if its carbon can also become graphite with no barrier, which may be too easy, the precursor alone first goes on depositing at 250 °C in rev-vdW-DF2. Only bare C atoms and chains become graphite, so any other fragments can jam the face, and delay that by over 100 K."}, {"member": "Ru(Me-amd)2(CO)2", "note": "None up to 923 K in rev-vdW-DF2, optB88-vdW and RPBE. With shared crowding, 823 K. The cycles already deposit from 448 K in rev-vdW-DF2 (solid C), 473 K in r²SCAN+rVV10 (solid C) and 448 K in optB88-vdW (solid C), and only the favouring of that solid keeps this from counting. How much of it would form wasn't calculated. As the precursor lands, a ligand already lets go of much of its hold on the metal, so its binding includes that, and its first barriers aren't those of the whole molecule. Whether a search finds such a form is partly chance, and can make similar precursors' binding differ by over 2 eV. The precursor's carbon has no sink in the model's main runs, so any that stays shuts the face, and limits the growth by assumption. A lack of deposition by the precursor alone, or a window's upper end, is therefore no sign that it's stable. Only bare C atoms and chains become graphite, so any other fragments can jam the face, and delay that by over 100 K.", "r²SCAN+rVV10": 573.0}, {"member": "Ru(MeCp)2", "note": "None up to 923 K in rev-vdW-DF2, r²SCAN+rVV10, optB88-vdW and RPBE. How much of it would form wasn't calculated. The precursor's carbon has no sink in the model's main runs, so any that stays shuts the face, and limits the growth by assumption. A lack of deposition by the precursor alone, or a window's upper end, is therefore no sign that it's stable. In the other limit, if its carbon can also become graphite with no barrier, which may be too easy, the precursor alone first goes on depositing at 375 °C in rev-vdW-DF2. Only bare C atoms and chains become graphite, so any other fragments can jam the face, and delay that by over 100 K."}, {"member": "Ru(PF3)5", "note": "None up to 923 K in rev-vdW-DF2, r²SCAN+rVV10, optB88-vdW and RPBE."}, {"member": "Ru(PhEt)(chd)", "note": "None up to 923 K in rev-vdW-DF2, r²SCAN+rVV10, optB88-vdW and RPBE. The cycles already deposit from 598 K in rev-vdW-DF2 (solid C), 598 K in r²SCAN+rVV10 (solid C) and 573 K in optB88-vdW (solid C), and only the favouring of that solid keeps this from counting. How much of it would form wasn't calculated. The precursor's carbon has no sink in the model's main runs, so any that stays shuts the face, and limits the growth by assumption. A lack of deposition by the precursor alone, or a window's upper end, is therefore no sign that it's stable. Only bare C atoms and chains become graphite, so any other fragments can jam the face, and delay that by over 100 K."}, {"member": "Ru(acac)2(CO)2", "note": "None up to 923 K in rev-vdW-DF2, optB88-vdW and RPBE. With shared crowding, 848 K. The cycles already deposit from 448 K in rev-vdW-DF2 (solid C), 423 K in r²SCAN+rVV10 (solid C) and 448 K in optB88-vdW (solid C), and only the favouring of that solid keeps this from counting. How much of it would form wasn't calculated. The precursor's carbon has no sink in the model's main runs, so any that stays shuts the face, and limits the growth by assumption. A lack of deposition by the precursor alone, or a window's upper end, is therefore no sign that it's stable. Only bare C atoms and chains become graphite, so any other fragments can jam the face, and delay that by over 100 K.", "r²SCAN+rVV10": 573.0}, {"member": "Ru(acac)3", "note": "None up to 923 K in rev-vdW-DF2, optB88-vdW and RPBE. The cycles already deposit from 473 K in rev-vdW-DF2 (solid C), 473 K in r²SCAN+rVV10 (solid C) and 473 K in optB88-vdW (solid C), and only the favouring of that solid keeps this from counting. How much of it would form wasn't calculated. The precursor's carbon has no sink in the model's main runs, so any that stays shuts the face, and limits the growth by assumption. A lack of deposition by the precursor alone, or a window's upper end, is therefore no sign that it's stable. Only bare C atoms and chains become graphite, so any other fragments can jam the face, and delay that by over 100 K.", "r²SCAN+rVV10": 573.0}, {"member": "Ru(chd)(CO)3", "note": "None up to 923 K in rev-vdW-DF2 and r²SCAN+rVV10. With shared crowding, 548 K. How much of it would form wasn't calculated. The precursor's carbon has no sink in the model's main runs, so any that stays shuts the face, and limits the growth by assumption. A lack of deposition by the precursor alone, or a window's upper end, is therefore no sign that it's stable. In the other limit, if its carbon can also become graphite with no barrier, which may be too easy, the precursor alone first goes on depositing at 100 °C in rev-vdW-DF2. Only bare C atoms and chains become graphite, so any other fragments can jam the face, and delay that by over 100 K.", "optB88-vdW": 348.0}, {"member": "Ru(cod)(CO)3", "note": "None up to 923 K in rev-vdW-DF2, r²SCAN+rVV10 and optB88-vdW. How much of it would form wasn't calculated. The precursor's carbon has no sink in the model's main runs, so any that stays shuts the face, and limits the growth by assumption. A lack of deposition by the precursor alone, or a window's upper end, is therefore no sign that it's stable. Only bare C atoms and chains become graphite, so any other fragments can jam the face, and delay that by over 100 K. At 350 °C in r²SCAN+rVV10; 350 °C in optB88-vdW the cycles don't settle, but swing, and their mean is given. Such swings need the model's uniform layer, and may not be real.", "RPBE": 923.0}, {"member": "Ru(cymene)(chd)", "note": "None up to 923 K in rev-vdW-DF2, r²SCAN+rVV10, optB88-vdW and RPBE. The cycles already deposit from 723 K in rev-vdW-DF2 (solid C), 598 K in r²SCAN+rVV10 (solid C) and 648 K in optB88-vdW (solid C), and only the favouring of that solid keeps this from counting. How much of it would form wasn't calculated. The precursor's carbon has no sink in the model's main runs, so any that stays shuts the face, and limits the growth by assumption. A lack of deposition by the precursor alone, or a window's upper end, is therefore no sign that it's stable. In the other limit, if its carbon can also become graphite with no barrier, which may be too easy, the precursor alone first goes on depositing at 250 °C in rev-vdW-DF2. Only bare C atoms and chains become graphite, so any other fragments can jam the face, and delay that by over 100 K."}, {"member": "Ru(cymene)(tmm)", "note": "None up to 923 K in rev-vdW-DF2, optB88-vdW and RPBE. How much of it would form wasn't calculated. The precursor's carbon has no sink in the model's main runs, so any that stays shuts the face, and limits the growth by assumption. A lack of deposition by the precursor alone, or a window's upper end, is therefore no sign that it's stable. In the other limit, if its carbon can also become graphite with no barrier, which may be too easy, the precursor alone first goes on depositing at 250 °C in rev-vdW-DF2. Only bare C atoms and chains become graphite, so any other fragments can jam the face, and delay that by over 100 K.", "r²SCAN+rVV10": 648.0}, {"member": "Ru(dmbd)(CO)3", "note": "None up to 923 K in rev-vdW-DF2 and optB88-vdW. The cycles already deposit from 498 K in rev-vdW-DF2 (solid C), 498 K in r²SCAN+rVV10 (solid C), 473 K in optB88-vdW (solid C) and 498 K in RPBE (solid C), and only the favouring of that solid keeps this from counting. How much of it would form wasn't calculated. The precursor's carbon has no sink in the model's main runs, so any that stays shuts the face, and limits the growth by assumption. A lack of deposition by the precursor alone, or a window's upper end, is therefore no sign that it's stable. Only bare C atoms and chains become graphite, so any other fragments can jam the face, and delay that by over 100 K.", "r²SCAN+rVV10": 573.0, "RPBE": 923.0}, {"member": "Ru(dmpd)2", "note": "None up to 923 K in rev-vdW-DF2, optB88-vdW and RPBE. With shared crowding, 798 K. The cycles already deposit from 473 K in rev-vdW-DF2 (solid C), 498 K in r²SCAN+rVV10 (solid C) and 448 K in optB88-vdW (solid C), and only the favouring of that solid keeps this from counting. How much of it would form wasn't calculated. The precursor's carbon has no sink in the model's main runs, so any that stays shuts the face, and limits the growth by assumption. A lack of deposition by the precursor alone, or a window's upper end, is therefore no sign that it's stable. In the other limit, if its carbon can also become graphite with no barrier, which may be too easy, the precursor alone first goes on depositing at 200 °C in rev-vdW-DF2. Only bare C atoms and chains become graphite, so any other fragments can jam the face, and delay that by over 100 K.", "r²SCAN+rVV10": 573.0}, {"member": "Ru(hfac)2(CO)2", "note": "None up to 923 K in rev-vdW-DF2, optB88-vdW and RPBE. With shared crowding, 873 K. The cycles already deposit from 448 K in rev-vdW-DF2 (solid C), 423 K in r²SCAN+rVV10 (solid C) and 448 K in optB88-vdW (solid C), and only the favouring of that solid keeps this from counting. How much of it would form wasn't calculated. The precursor's carbon has no sink in the model's main runs, so any that stays shuts the face, and limits the growth by assumption. A lack of deposition by the precursor alone, or a window's upper end, is therefore no sign that it's stable. In the other limit, if its carbon can also become graphite with no barrier, which may be too easy, the precursor alone still stops up to 650 °C in rev-vdW-DF2. Other residues, or fragments that don't reach bare C, can still shut the face, so that is no sign of stability either. Such swings need the model's uniform layer, and may not be real.", "r²SCAN+rVV10": 548.0}, {"member": "Ru(tmm)(CO)3", "note": "None up to 923 K in rev-vdW-DF2 and optB88-vdW. How much of it would form wasn't calculated. The precursor's carbon has no sink in the model's main runs, so any that stays shuts the face, and limits the growth by assumption. A lack of deposition by the precursor alone, or a window's upper end, is therefore no sign that it's stable. Only bare C atoms and chains become graphite, so any other fragments can jam the face, and delay that by over 100 K. ", "r²SCAN+rVV10": 598.0, "RPBE": 923.0}, {"member": "Ru3(CO)12", "note": "Perhaps lower in RPBE. The precursor's carbon has no sink in the model's main runs, so any that stays shuts the face, and limits the growth by assumption. A lack of deposition by the precursor alone, or a window's upper end, is therefore no sign that it's stable. In the other limit, if its carbon can also become graphite with no barrier, which may be too easy, the precursor alone first goes on depositing at 100 °C in rev-vdW-DF2. Only bare C atoms and chains become graphite, so any other fragments can jam the face, and delay that by over 100 K.", "rev-vdW-DF2": 348.0, "optB88-vdW": 348.0}, {"member": "RuCl4", "note": "Perhaps lower in rev-vdW-DF2. With shared crowding, 423 K. RuCl3 (which is assumed to be as volatile as RuI3) leaves as fast as its vapour pressure in the model allows at 400 to 575 °C in rev-vdW-DF2; 350 to 600 °C in r²SCAN+rVV10; 425 to 625 °C in optB88-vdW. That rate is an upper bound, and the pressure can be several powers of ten off, so any etching, onset or end of growth there is unsure. Each functional takes free RuCl4 at its own lowest spin, with 0 unpaired electrons in rev-vdW-DF2, but 4 in r²SCAN+rVV10. On the face they all began from rev-vdW-DF2's spin, so one that favours another may bind it too weakly, by up to several tenths of an eV.", "optB88-vdW": 348.0, "RPBE": 473.0}, {"member": "RuCp2", "note": "None up to 923 K in rev-vdW-DF2, r²SCAN+rVV10, optB88-vdW and RPBE. How much of it would form wasn't calculated. The precursor's carbon has no sink in the model's main runs, so any that stays shuts the face, and limits the growth by assumption. A lack of deposition by the precursor alone, or a window's upper end, is therefore no sign that it's stable. In the other limit, if its carbon can also become graphite with no barrier, which may be too easy, the precursor alone first goes on depositing at 375 °C in rev-vdW-DF2. Only bare C atoms and chains become graphite, so any other fragments can jam the face, and delay that by over 100 K. Such swings need the model's uniform layer, and may not be real."}, {"member": "RuF5", "note": "That rate is an upper bound, and the pressure can be several powers of ten off, so any etching, onset or end of growth there is unsure. ", "r²SCAN+rVV10": 348.0, "optB88-vdW": 348.0}, {"member": "RuH2(PF3)4", "note": "None up to 923 K in RPBE. Perhaps lower in rev-vdW-DF2, r²SCAN+rVV10 and optB88-vdW. With shared crowding, 748 K. "}, {"member": "RuO4", "note": "With shared crowding, 448 K. How much of it would form wasn't calculated. The model keeps such atoms on top, for another dose to remove, so a real film may be less pure, or that solid. RuO3 leaves as fast as its vapour pressure in the model allows at 425 to 650 °C in rev-vdW-DF2; 625 to 650 °C in r²SCAN+rVV10; 450 to 650 °C in optB88-vdW. That rate is an upper bound, and the pressure can be several powers of ten off, so any etching, onset or end of growth there is unsure.", "rev-vdW-DF2": 398.0, "optB88-vdW": 398.0, "RPBE": 423.0}, {"member": "RuOF4", "note": "None up to 923 K in RPBE. The cycles already deposit from 423 K in r²SCAN+rVV10 (solid RuO2), and only the favouring of that solid keeps this from counting. How much of it would form wasn't calculated. At 375 °C rev-vdW-DF2 favours solid RuO2 after RuOF4, by 0.37 eV an atom. The model keeps such atoms on top, for another dose to remove, so a real film may be less pure, or that solid. Its outcome depends on steps whose tops weren't found. That rate is an upper bound, and the pressure can be several powers of ten off, so any etching, onset or end of growth there is unsure. At 150 °C in r²SCAN+rVV10; 100 °C in optB88-vdW the cycles don't settle, but swing, and their mean is given. Such swings need the model's uniform layer, and may not be real. Up to 400 °C the film is etched as RuF4 (which is assumed to be as volatile as RhF4) in only some functionals (350 to 400 °C in RPBE), so that may be their error.", "r²SCAN+rVV10": 448.0}, {"member": "[RuCl2(CO)3]2", "note": "Perhaps lower in rev-vdW-DF2 and optB88-vdW. With shared crowding, 448 K. The precursor's carbon has no sink in the model's main runs, so any that stays shuts the face, and limits the growth by assumption. A lack of deposition by the precursor alone, or a window's upper end, is therefore no sign that it's stable. Only bare C atoms and chains become graphite, so any other fragments can jam the face, and delay that by over 100 K. RuCl3 (which is assumed to be as volatile as RuI3) leaves as fast as its vapour pressure in the model allows at 425 to 475 °C in rev-vdW-DF2; 375 to 550 °C in r²SCAN+rVV10; 425 to 525 °C in optB88-vdW. That rate is an upper bound, and the pressure can be several powers of ten off, so any etching, onset or end of growth there is unsure.", "r²SCAN+rVV10": 348.0, "RPBE": 348.0}]}, {"quantity": "the lowest temperature at which the precursor by itself goes on depositing its metal, or a carbide, nitride, oxide or phosphide of it, in K", "methods_and_checks": ["Our own mean-field simulations of thermal ALD on one face of the film, every 25 °C from 50 to 650 °C, with rate constants from plane-wave DFT: rev-vdW-DF2's structures and vibrations, and each functional's single points. Doses are 10 Pa of the precursor for 2 s and 100 Pa of each co-reactant for 10 s. optB88-vdW is close kin to rev-vdW-DF2, and RPBE has no dispersion, which can give a molecule a false barrier to landing. The model has only the film's own surface and buries free carbon only where a quantity says so, so it can miss the decomposition that ends a real window. It assumes that by-products never return, so that an uphill cycle can run, that a dose of Si or B limits itself, and that just one layer of a compound film can react in a cycle, and mixes freely. It also assumes that H and a co-reactant's own species don't crowd the precursor's, though in DFT's layers they do. Many windows rest on that, so a note gives rev-vdW-DF2's value with shared crowding where it differs. Each cycle has its own list of steps, whose choice can change a carbon-bearing precursor's growth hundreds of times, and decide whether there is any. A full layer can jam, since a step's products need their whole size in it, which can give a false lack of growth. Growth can be very sensitive to those sizes: making one residue 7% smaller cut one cycle's a hundredfold, and giving fragments that differ only in H their own sizes, in place of one, moved some onsets by over 200 K, in several functionals alike. Growth counts as the film's where it's near its composition, the precursor doesn't go on depositing with its residues, and no one foreign solid stays favoured, with over one atom a nm² of its foreign elements on the face, through all the doses (in unlimited growth, the precursor's) of the last cycle, or of most of the last ones where they swing. One usually is after some dose, so a real film may be impure. Growth doesn't count as self-limited where a longer dose of the precursor, or of a co-reactant with Al or Zn, was found to raise the deposit steeply, to several layers. All four functionals put every checked deposition from a halide, a carbonyl or RuO4 too far uphill, by about half of its enthalpy's mean size, so a lack of growth, or etching, may be false even where they agree. This model missed our pass mark against published processes (70% of each outcome right, and temperatures within 50 K, better than guessing their median and 75% in order). So did an earlier version, whose cases guided its changes. It ran at its own doses, on flat faces, and is fitted to no case, but wasn't built blind to any. Growth counted, self-limited or not, at any temperature that the paper tried, unless one foreign solid stayed favoured. The figures are rev-vdW-DF2's. Its new cases are too few for a pass. Of 6 processes that grew the metal, it grew it in 3, but all of those are just old cases with one more dose. In 6 that grew an oxide or a nitride, it grew no metal, but nothing else either. For 7 precursors, its temperatures of decomposition were a mean 219 K from the published ones (42% of the absolute temperature; +162 K with its sign), or 120 K (23%; +40 K) if their carbon can become graphite, against 85 K for guessing their median. Many of the published ones are only upper bounds, and one is disputed. On the old cases, which are no test of the changes, it grew the metal in 19 of the 24 that did (RPBE in 4, and rev-vdW-DF2 in 2 if every adsorbate crowds every other), and wrongly in 3 of the 11 that didn't. It was off by 78 K (16%; +58 K) in 18 lowest reported temperatures of growth, against 47 K for guessing, and by 267 K (50%; +255 K) in 8 of decomposition, or 126 K (24%; +37 K) with graphite, against 86 K. Temperatures outside 50 to 650 °C count as those ends, and without graphite 9 of the 15 precursors didn't decompose below 650 °C. Most of the processes that grew the metal burn the ligands of Ru, Rh or Ir, and none confirms the model's growth from a chloride, or of a silicide or an aluminide. The model also missed our pass mark on published processes for Co, Cu, Ni, Pt, W and four nitrides, with no silicide or aluminide among them. They were listed beforehand, but the model was then changed after runs on closely related cycles, and a few weren't calculated. In rev-vdW-DF2 it grew the metal in 13 of 15 that did (7 if every adsorbate crowds every other, and 4 in RPBE), though two of those were only a Cu precursor's own decomposition. The count stayed at 13 until more of nitrogen's steps were added, which made it 14, but that came after these results had been seen, so the gain is no test. It grew the metal in just 2 of 12 more that had been set aside as poorer tests. It grew a conducting nitride in 2 of 10 that did, and only from 450 °C. Of 28 that gave an oxide, another nitride or nothing, it wrongly grew the conductor in 11 (4 with that crowding), and nothing in 14. With O₂ or O₃ as the only co-reactant, all 12 processes of Co, Cu, Ni and W really gave oxides, but it gave the metal in 7. It was off by a mean 122 K (23% of the absolute temperature; +89 K with its sign) in 11 lowest reported temperatures of growth, most of all on the nitrides, against 79 K for guessing their median. In 11 temperatures of decomposition, many only bounds and none on Cu or Ni, it was off by 264 K (51%; +264 K), or 135 K (26%; +84 K) with graphite, against 66 K. Those figures count as 650 °C the 2 that didn't grow below that, and the 7 that didn't decompose (1 with graphite)."], "members": [{"member": "Ru(C2H5)Cp(CO)2", "note": "No temperature can be given in rev-vdW-DF2, r²SCAN+rVV10, optB88-vdW and RPBE. The precursor's carbon has no sink in the model's main runs, so any that stays shuts the face, and limits the growth by assumption. A lack of deposition by the precursor alone, or a window's upper end, is therefore no sign that it's stable. In the other limit, if its carbon can also become graphite with no barrier, which may be too easy, the precursor alone first goes on depositing at 375 °C in rev-vdW-DF2. Only bare C atoms and chains become graphite, so any other fragments can jam the face, and delay that by over 100 K."}, {"member": "Ru(C6H6)(chd)", "note": "No temperature can be given in RPBE. Perhaps lower in rev-vdW-DF2, r²SCAN+rVV10 and optB88-vdW. The precursor's carbon has no sink in the model's main runs, so any that stays shuts the face, and limits the growth by assumption. A lack of deposition by the precursor alone, or a window's upper end, is therefore no sign that it's stable. In the other limit, if its carbon can also become graphite with no barrier, which may be too easy, the precursor alone first goes on depositing at 50 °C in rev-vdW-DF2. Only bare C atoms and chains become graphite, so any other fragments can jam the face, and delay that by over 100 K."}, {"member": "Ru(C6H6)(tmm)", "note": "No temperature can be given in rev-vdW-DF2, r²SCAN+rVV10, optB88-vdW and RPBE. The precursor's carbon has no sink in the model's main runs, so any that stays shuts the face, and limits the growth by assumption. A lack of deposition by the precursor alone, or a window's upper end, is therefore no sign that it's stable. Only bare C atoms and chains become graphite, so any other fragments can jam the face, and delay that by over 100 K."}, {"member": "Ru(CH2CHCH2)2(cod)", "note": "No temperature can be given in rev-vdW-DF2, r²SCAN+rVV10, optB88-vdW and RPBE. The precursor's carbon has no sink in the model's main runs, so any that stays shuts the face, and limits the growth by assumption. A lack of deposition by the precursor alone, or a window's upper end, is therefore no sign that it's stable. In the other limit, if its carbon can also become graphite with no barrier, which may be too easy, the precursor alone first goes on depositing at 350 °C in rev-vdW-DF2. Only bare C atoms and chains become graphite, so any other fragments can jam the face, and delay that by over 100 K."}, {"member": "Ru(CH2CHCHCH2)(CO)3", "note": "No temperature can be given in r²SCAN+rVV10 and RPBE. With shared crowding, 873 K. As the precursor lands, a ligand already lets go of much of its hold on the metal, so its binding includes that, and its first barriers aren't those of the whole molecule. Whether a search finds such a form is partly chance, and can make similar precursors' binding differ by over 2 eV. The precursor's carbon has no sink in the model's main runs, so any that stays shuts the face, and limits the growth by assumption. A lack of deposition by the precursor alone, or a window's upper end, is therefore no sign that it's stable. In the other limit, if its carbon can also become graphite with no barrier, which may be too easy, the precursor alone first goes on depositing at 250 °C in rev-vdW-DF2. Only bare C atoms and chains become graphite, so any other fragments can jam the face, and delay that by over 100 K.", "rev-vdW-DF2": 898.0, "optB88-vdW": 848.0}, {"member": "Ru(CH2CHCHCH2)(PhEt)", "note": "No temperature can be given in rev-vdW-DF2, r²SCAN+rVV10, optB88-vdW and RPBE. As the precursor lands, a ligand already lets go of much of its hold on the metal, so its binding includes that, and its first barriers aren't those of the whole molecule. Whether a search finds such a form is partly chance, and can make similar precursors' binding differ by over 2 eV. The precursor's carbon has no sink in the model's main runs, so any that stays shuts the face, and limits the growth by assumption. A lack of deposition by the precursor alone, or a window's upper end, is therefore no sign that it's stable. In the other limit, if its carbon can also become graphite with no barrier, which may be too easy, the precursor alone first goes on depositing at 200 °C in rev-vdW-DF2. Only bare C atoms and chains become graphite, so any other fragments can jam the face, and delay that by over 100 K."}, {"member": "Ru(CH3)Cp(CO)2", "note": "No temperature can be given in rev-vdW-DF2, r²SCAN+rVV10, optB88-vdW and RPBE. The precursor's carbon has no sink in the model's main runs, so any that stays shuts the face, and limits the growth by assumption. A lack of deposition by the precursor alone, or a window's upper end, is therefore no sign that it's stable. In the other limit, if its carbon can also become graphite with no barrier, which may be too easy, the precursor alone first goes on depositing at 400 °C in rev-vdW-DF2. Only bare C atoms and chains become graphite, so any other fragments can jam the face, and delay that by over 100 K."}, {"member": "Ru(CO)5", "note": "Perhaps lower in optB88-vdW and RPBE. The precursor's carbon has no sink in the model's main runs, so any that stays shuts the face, and limits the growth by assumption. A lack of deposition by the precursor alone, or a window's upper end, is therefore no sign that it's stable. In the other limit, if its carbon can also become graphite with no barrier, which may be too easy, the precursor alone first goes on depositing at 75 °C in rev-vdW-DF2. Only bare C atoms and chains become graphite, so any other fragments can jam the face, and delay that by over 100 K.", "rev-vdW-DF2": 348.0, "r²SCAN+rVV10": 398.0}, {"member": "Ru(EtCp)(dmpd)", "note": "No temperature can be given in rev-vdW-DF2, r²SCAN+rVV10, optB88-vdW and RPBE. The precursor's carbon has no sink in the model's main runs, so any that stays shuts the face, and limits the growth by assumption. A lack of deposition by the precursor alone, or a window's upper end, is therefore no sign that it's stable. In the other limit, if its carbon can also become graphite with no barrier, which may be too easy, the precursor alone first goes on depositing at 250 °C in rev-vdW-DF2. Only bare C atoms and chains become graphite, so any other fragments can jam the face, and delay that by over 100 K."}, {"member": "Ru(EtCp)2", "note": "No temperature can be given in rev-vdW-DF2, r²SCAN+rVV10, optB88-vdW and RPBE. The precursor's carbon has no sink in the model's main runs, so any that stays shuts the face, and limits the growth by assumption. A lack of deposition by the precursor alone, or a window's upper end, is therefore no sign that it's stable. In the other limit, if its carbon can also become graphite with no barrier, which may be too easy, the precursor alone first goes on depositing at 250 °C in rev-vdW-DF2. Only bare C atoms and chains become graphite, so any other fragments can jam the face, and delay that by over 100 K."}, {"member": "Ru(Me-amd)2(CO)2", "note": "No temperature can be given in rev-vdW-DF2, r²SCAN+rVV10, optB88-vdW and RPBE. As the precursor lands, a ligand already lets go of much of its hold on the metal, so its binding includes that, and its first barriers aren't those of the whole molecule. Whether a search finds such a form is partly chance, and can make similar precursors' binding differ by over 2 eV. The precursor's carbon has no sink in the model's main runs, so any that stays shuts the face, and limits the growth by assumption. A lack of deposition by the precursor alone, or a window's upper end, is therefore no sign that it's stable. Only bare C atoms and chains become graphite, so any other fragments can jam the face, and delay that by over 100 K."}, {"member": "Ru(MeCp)2", "note": "No temperature can be given in rev-vdW-DF2, r²SCAN+rVV10, optB88-vdW and RPBE. The precursor's carbon has no sink in the model's main runs, so any that stays shuts the face, and limits the growth by assumption. A lack of deposition by the precursor alone, or a window's upper end, is therefore no sign that it's stable. In the other limit, if its carbon can also become graphite with no barrier, which may be too easy, the precursor alone first goes on depositing at 375 °C in rev-vdW-DF2. Only bare C atoms and chains become graphite, so any other fragments can jam the face, and delay that by over 100 K."}, {"member": "Ru(PF3)5", "note": "None up to 923 K in rev-vdW-DF2 and RPBE.", "r²SCAN+rVV10": 748.0, "optB88-vdW": 648.0}, {"member": "Ru(PhEt)(chd)", "note": "No temperature can be given in rev-vdW-DF2, r²SCAN+rVV10 and RPBE. The precursor's carbon has no sink in the model's main runs, so any that stays shuts the face, and limits the growth by assumption. A lack of deposition by the precursor alone, or a window's upper end, is therefore no sign that it's stable. Only bare C atoms and chains become graphite, so any other fragments can jam the face, and delay that by over 100 K."}, {"member": "Ru(acac)2(CO)2", "note": "No temperature can be given in rev-vdW-DF2, r²SCAN+rVV10, optB88-vdW and RPBE. The precursor's carbon has no sink in the model's main runs, so any that stays shuts the face, and limits the growth by assumption. A lack of deposition by the precursor alone, or a window's upper end, is therefore no sign that it's stable. Only bare C atoms and chains become graphite, so any other fragments can jam the face, and delay that by over 100 K."}, {"member": "Ru(acac)3", "note": "No temperature can be given in rev-vdW-DF2, r²SCAN+rVV10, optB88-vdW and RPBE. The precursor's carbon has no sink in the model's main runs, so any that stays shuts the face, and limits the growth by assumption. A lack of deposition by the precursor alone, or a window's upper end, is therefore no sign that it's stable. Only bare C atoms and chains become graphite, so any other fragments can jam the face, and delay that by over 100 K."}, {"member": "Ru(chd)(CO)3", "note": "The precursor's carbon has no sink in the model's main runs, so any that stays shuts the face, and limits the growth by assumption. A lack of deposition by the precursor alone, or a window's upper end, is therefore no sign that it's stable. In the other limit, if its carbon can also become graphite with no barrier, which may be too easy, the precursor alone first goes on depositing at 100 °C in rev-vdW-DF2. Only bare C atoms and chains become graphite, so any other fragments can jam the face, and delay that by over 100 K.", "optB88-vdW": 348.0}, {"member": "Ru(cod)(CO)3", "note": "No temperature can be given in rev-vdW-DF2, r²SCAN+rVV10 and RPBE. The precursor's carbon has no sink in the model's main runs, so any that stays shuts the face, and limits the growth by assumption. A lack of deposition by the precursor alone, or a window's upper end, is therefore no sign that it's stable. Only bare C atoms and chains become graphite, so any other fragments can jam the face, and delay that by over 100 K.", "optB88-vdW": 923.0}, {"member": "Ru(cymene)(chd)", "note": "No temperature can be given in rev-vdW-DF2, r²SCAN+rVV10, optB88-vdW and RPBE. The precursor's carbon has no sink in the model's main runs, so any that stays shuts the face, and limits the growth by assumption. A lack of deposition by the precursor alone, or a window's upper end, is therefore no sign that it's stable. In the other limit, if its carbon can also become graphite with no barrier, which may be too easy, the precursor alone first goes on depositing at 250 °C in rev-vdW-DF2. Only bare C atoms and chains become graphite, so any other fragments can jam the face, and delay that by over 100 K."}, {"member": "Ru(cymene)(tmm)", "note": "No temperature can be given in rev-vdW-DF2, r²SCAN+rVV10, optB88-vdW and RPBE. The precursor's carbon has no sink in the model's main runs, so any that stays shuts the face, and limits the growth by assumption. A lack of deposition by the precursor alone, or a window's upper end, is therefore no sign that it's stable. In the other limit, if its carbon can also become graphite with no barrier, which may be too easy, the precursor alone first goes on depositing at 250 °C in rev-vdW-DF2. Only bare C atoms and chains become graphite, so any other fragments can jam the face, and delay that by over 100 K."}, {"member": "Ru(dmbd)(CO)3", "note": "No temperature can be given in RPBE. With shared crowding, 673 K. The precursor's carbon has no sink in the model's main runs, so any that stays shuts the face, and limits the growth by assumption. A lack of deposition by the precursor alone, or a window's upper end, is therefore no sign that it's stable. Only bare C atoms and chains become graphite, so any other fragments can jam the face, and delay that by over 100 K.", "r²SCAN+rVV10": 723.0, "optB88-vdW": 673.0}, {"member": "Ru(dmpd)2", "note": "No temperature can be given in rev-vdW-DF2, r²SCAN+rVV10, optB88-vdW and RPBE. The precursor's carbon has no sink in the model's main runs, so any that stays shuts the face, and limits the growth by assumption. A lack of deposition by the precursor alone, or a window's upper end, is therefore no sign that it's stable. In the other limit, if its carbon can also become graphite with no barrier, which may be too easy, the precursor alone first goes on depositing at 200 °C in rev-vdW-DF2. Only bare C atoms and chains become graphite, so any other fragments can jam the face, and delay that by over 100 K."}, {"member": "Ru(hfac)2(CO)2", "note": "No temperature can be given in rev-vdW-DF2, r²SCAN+rVV10, optB88-vdW and RPBE. The precursor's carbon has no sink in the model's main runs, so any that stays shuts the face, and limits the growth by assumption. A lack of deposition by the precursor alone, or a window's upper end, is therefore no sign that it's stable. In the other limit, if its carbon can also become graphite with no barrier, which may be too easy, the precursor alone still stops up to 650 °C in rev-vdW-DF2. Other residues, or fragments that don't reach bare C, can still shut the face, so that is no sign of stability either."}, {"member": "Ru(tmm)(CO)3", "note": "No temperature can be given in RPBE. With shared crowding, 598 K. The precursor's carbon has no sink in the model's main runs, so any that stays shuts the face, and limits the growth by assumption. A lack of deposition by the precursor alone, or a window's upper end, is therefore no sign that it's stable. Only bare C atoms and chains become graphite, so any other fragments can jam the face, and delay that by over 100 K.", "r²SCAN+rVV10": 648.0, "optB88-vdW": 598.0}, {"member": "Ru3(CO)12", "note": "Perhaps lower in RPBE. The precursor's carbon has no sink in the model's main runs, so any that stays shuts the face, and limits the growth by assumption. A lack of deposition by the precursor alone, or a window's upper end, is therefore no sign that it's stable. In the other limit, if its carbon can also become graphite with no barrier, which may be too easy, the precursor alone first goes on depositing at 100 °C in rev-vdW-DF2. Only bare C atoms and chains become graphite, so any other fragments can jam the face, and delay that by over 100 K.", "r²SCAN+rVV10": 398.0, "optB88-vdW": 348.0}, {"member": "RuCl4", "note": "RuCl3 (which is assumed to be as volatile as RuI3) leaves as fast as its vapour pressure in the model allows at 400 to 575 °C in rev-vdW-DF2; 350 to 600 °C in r²SCAN+rVV10; 425 to 625 °C in optB88-vdW. That rate is an upper bound, and the pressure can be several powers of ten off, so any etching, onset or end of growth there is unsure. Each functional takes free RuCl4 at its own lowest spin, with 0 unpaired electrons in rev-vdW-DF2, but 4 in r²SCAN+rVV10. On the face they all began from rev-vdW-DF2's spin, so one that favours another may bind it too weakly, by up to several tenths of an eV.", "rev-vdW-DF2": 498.0, "r²SCAN+rVV10": 573.0, "optB88-vdW": 498.0}, {"member": "RuCp2", "note": "No temperature can be given in rev-vdW-DF2, r²SCAN+rVV10, optB88-vdW and RPBE. The precursor's carbon has no sink in the model's main runs, so any that stays shuts the face, and limits the growth by assumption. A lack of deposition by the precursor alone, or a window's upper end, is therefore no sign that it's stable. In the other limit, if its carbon can also become graphite with no barrier, which may be too easy, the precursor alone first goes on depositing at 375 °C in rev-vdW-DF2. Only bare C atoms and chains become graphite, so any other fragments can jam the face, and delay that by over 100 K."}, {"member": "RuF5", "note": "None up to 923 K in rev-vdW-DF2, r²SCAN+rVV10, optB88-vdW and RPBE. RuF4 (which is assumed to be as volatile as RhF4) leaves as fast as its vapour pressure in the model allows at 150 °C in optB88-vdW. That rate is an upper bound, and the pressure can be several powers of ten off, so any etching, onset or end of growth there is unsure."}, {"member": "RuH2(PF3)4", "note": "None up to 923 K in RPBE. Perhaps lower in rev-vdW-DF2, r²SCAN+rVV10 and optB88-vdW."}, {"member": "RuO4", "note": "None up to 923 K in rev-vdW-DF2 and RPBE. RuO3 leaves as fast as its vapour pressure in the model allows at 425 to 650 °C in rev-vdW-DF2; 625 to 650 °C in r²SCAN+rVV10; 450 to 650 °C in optB88-vdW. That rate is an upper bound, and the pressure can be several powers of ten off, so any etching, onset or end of growth there is unsure.", "r²SCAN+rVV10": 823.0, "optB88-vdW": 898.0}, {"member": "RuOF4", "note": "None up to 923 K in rev-vdW-DF2, r²SCAN+rVV10, optB88-vdW and RPBE. Its outcome depends on steps whose tops weren't found. That rate is an upper bound, and the pressure can be several powers of ten off, so any etching, onset or end of growth there is unsure."}, {"member": "[RuCl2(CO)3]2", "note": "The precursor's carbon has no sink in the model's main runs, so any that stays shuts the face, and limits the growth by assumption. A lack of deposition by the precursor alone, or a window's upper end, is therefore no sign that it's stable. Only bare C atoms and chains become graphite, so any other fragments can jam the face, and delay that by over 100 K. RuCl3 (which is assumed to be as volatile as RuI3) leaves as fast as its vapour pressure in the model allows at 425 to 475 °C in rev-vdW-DF2; 375 to 550 °C in r²SCAN+rVV10; 425 to 525 °C in optB88-vdW. That rate is an upper bound, and the pressure can be several powers of ten off, so any etching, onset or end of growth there is unsure.", "rev-vdW-DF2": 573.0, "optB88-vdW": 598.0}]}, {"quantity": "the lowest temperature at which one dose of the precursor by itself leaves a C atom a nm² in broken ligands, in K", "methods_and_checks": ["Our own mean-field simulations of thermal ALD on one face of the film, every 25 °C from 50 to 650 °C, with rate constants from plane-wave DFT: rev-vdW-DF2's structures and vibrations, and each functional's single points. Doses are 10 Pa of the precursor for 2 s and 100 Pa of each co-reactant for 10 s. optB88-vdW is close kin to rev-vdW-DF2, and RPBE has no dispersion, which can give a molecule a false barrier to landing. The model has only the film's own surface and buries free carbon only where a quantity says so, so it can miss the decomposition that ends a real window. It assumes that by-products never return, so that an uphill cycle can run, that a dose of Si or B limits itself, and that just one layer of a compound film can react in a cycle, and mixes freely. It also assumes that H and a co-reactant's own species don't crowd the precursor's, though in DFT's layers they do. Many windows rest on that, so a note gives rev-vdW-DF2's value with shared crowding where it differs. Each cycle has its own list of steps, whose choice can change a carbon-bearing precursor's growth hundreds of times, and decide whether there is any. A full layer can jam, since a step's products need their whole size in it, which can give a false lack of growth. Growth can be very sensitive to those sizes: making one residue 7% smaller cut one cycle's a hundredfold, and giving fragments that differ only in H their own sizes, in place of one, moved some onsets by over 200 K, in several functionals alike. Growth counts as the film's where it's near its composition, the precursor doesn't go on depositing with its residues, and no one foreign solid stays favoured, with over one atom a nm² of its foreign elements on the face, through all the doses (in unlimited growth, the precursor's) of the last cycle, or of most of the last ones where they swing. One usually is after some dose, so a real film may be impure. Growth doesn't count as self-limited where a longer dose of the precursor, or of a co-reactant with Al or Zn, was found to raise the deposit steeply, to several layers. All four functionals put every checked deposition from a halide, a carbonyl or RuO4 too far uphill, by about half of its enthalpy's mean size, so a lack of growth, or etching, may be false even where they agree. This model missed our pass mark against published processes (70% of each outcome right, and temperatures within 50 K, better than guessing their median and 75% in order). So did an earlier version, whose cases guided its changes. It ran at its own doses, on flat faces, and is fitted to no case, but wasn't built blind to any. Growth counted, self-limited or not, at any temperature that the paper tried, unless one foreign solid stayed favoured. The figures are rev-vdW-DF2's. Its new cases are too few for a pass. Of 6 processes that grew the metal, it grew it in 3, but all of those are just old cases with one more dose. In 6 that grew an oxide or a nitride, it grew no metal, but nothing else either. For 7 precursors, its temperatures of decomposition were a mean 219 K from the published ones (42% of the absolute temperature; +162 K with its sign), or 120 K (23%; +40 K) if their carbon can become graphite, against 85 K for guessing their median. Many of the published ones are only upper bounds, and one is disputed. On the old cases, which are no test of the changes, it grew the metal in 19 of the 24 that did (RPBE in 4, and rev-vdW-DF2 in 2 if every adsorbate crowds every other), and wrongly in 3 of the 11 that didn't. It was off by 78 K (16%; +58 K) in 18 lowest reported temperatures of growth, against 47 K for guessing, and by 267 K (50%; +255 K) in 8 of decomposition, or 126 K (24%; +37 K) with graphite, against 86 K. Temperatures outside 50 to 650 °C count as those ends, and without graphite 9 of the 15 precursors didn't decompose below 650 °C. Most of the processes that grew the metal burn the ligands of Ru, Rh or Ir, and none confirms the model's growth from a chloride, or of a silicide or an aluminide. The model also missed our pass mark on published processes for Co, Cu, Ni, Pt, W and four nitrides, with no silicide or aluminide among them. They were listed beforehand, but the model was then changed after runs on closely related cycles, and a few weren't calculated. In rev-vdW-DF2 it grew the metal in 13 of 15 that did (7 if every adsorbate crowds every other, and 4 in RPBE), though two of those were only a Cu precursor's own decomposition. The count stayed at 13 until more of nitrogen's steps were added, which made it 14, but that came after these results had been seen, so the gain is no test. It grew the metal in just 2 of 12 more that had been set aside as poorer tests. It grew a conducting nitride in 2 of 10 that did, and only from 450 °C. Of 28 that gave an oxide, another nitride or nothing, it wrongly grew the conductor in 11 (4 with that crowding), and nothing in 14. With O₂ or O₃ as the only co-reactant, all 12 processes of Co, Cu, Ni and W really gave oxides, but it gave the metal in 7. It was off by a mean 122 K (23% of the absolute temperature; +89 K with its sign) in 11 lowest reported temperatures of growth, most of all on the nitrides, against 79 K for guessing their median. In 11 temperatures of decomposition, many only bounds and none on Cu or Ni, it was off by 264 K (51%; +264 K), or 135 K (26%; +84 K) with graphite, against 66 K. Those figures count as 650 °C the 2 that didn't grow below that, and the 7 that didn't decompose (1 with graphite)."], "members": [{"member": "Ru(C2H5)Cp(CO)2", "note": "Perhaps lower in rev-vdW-DF2, r²SCAN+rVV10, optB88-vdW and RPBE. The precursor's carbon has no sink in the model's main runs, so any that stays shuts the face, and limits the growth by assumption. A lack of deposition by the precursor alone, or a window's upper end, is therefore no sign that it's stable. In the other limit, if its carbon can also become graphite with no barrier, which may be too easy, the precursor alone first goes on depositing at 375 °C in rev-vdW-DF2. Only bare C atoms and chains become graphite, so any other fragments can jam the face, and delay that by over 100 K."}, {"member": "Ru(C6H6)(chd)", "note": "None up to 923 K in RPBE. Perhaps lower in rev-vdW-DF2, r²SCAN+rVV10 and optB88-vdW. The precursor's carbon has no sink in the model's main runs, so any that stays shuts the face, and limits the growth by assumption. A lack of deposition by the precursor alone, or a window's upper end, is therefore no sign that it's stable. In the other limit, if its carbon can also become graphite with no barrier, which may be too easy, the precursor alone first goes on depositing at 50 °C in rev-vdW-DF2. Only bare C atoms and chains become graphite, so any other fragments can jam the face, and delay that by over 100 K."}, {"member": "Ru(C6H6)(tmm)", "note": "None up to 923 K in RPBE. Perhaps lower in rev-vdW-DF2, r²SCAN+rVV10 and optB88-vdW. The precursor's carbon has no sink in the model's main runs, so any that stays shuts the face, and limits the growth by assumption. A lack of deposition by the precursor alone, or a window's upper end, is therefore no sign that it's stable. Only bare C atoms and chains become graphite, so any other fragments can jam the face, and delay that by over 100 K."}, {"member": "Ru(CH2CHCH2)2(cod)", "note": "None up to 923 K in RPBE. Perhaps lower in rev-vdW-DF2, r²SCAN+rVV10 and optB88-vdW. The precursor's carbon has no sink in the model's main runs, so any that stays shuts the face, and limits the growth by assumption. A lack of deposition by the precursor alone, or a window's upper end, is therefore no sign that it's stable. In the other limit, if its carbon can also become graphite with no barrier, which may be too easy, the precursor alone first goes on depositing at 350 °C in rev-vdW-DF2. Only bare C atoms and chains become graphite, so any other fragments can jam the face, and delay that by over 100 K."}, {"member": "Ru(CH2CHCHCH2)(CO)3", "note": "Perhaps lower in rev-vdW-DF2, r²SCAN+rVV10, optB88-vdW and RPBE. As the precursor lands, a ligand already lets go of much of its hold on the metal, so its binding includes that, and its first barriers aren't those of the whole molecule. Whether a search finds such a form is partly chance, and can make similar precursors' binding differ by over 2 eV. The precursor's carbon has no sink in the model's main runs, so any that stays shuts the face, and limits the growth by assumption. A lack of deposition by the precursor alone, or a window's upper end, is therefore no sign that it's stable. In the other limit, if its carbon can also become graphite with no barrier, which may be too easy, the precursor alone first goes on depositing at 250 °C in rev-vdW-DF2. Only bare C atoms and chains become graphite, so any other fragments can jam the face, and delay that by over 100 K."}, {"member": "Ru(CH2CHCHCH2)(PhEt)", "note": "Perhaps lower in rev-vdW-DF2, r²SCAN+rVV10, optB88-vdW and RPBE. As the precursor lands, a ligand already lets go of much of its hold on the metal, so its binding includes that, and its first barriers aren't those of the whole molecule. Whether a search finds such a form is partly chance, and can make similar precursors' binding differ by over 2 eV. The precursor's carbon has no sink in the model's main runs, so any that stays shuts the face, and limits the growth by assumption. A lack of deposition by the precursor alone, or a window's upper end, is therefore no sign that it's stable. In the other limit, if its carbon can also become graphite with no barrier, which may be too easy, the precursor alone first goes on depositing at 200 °C in rev-vdW-DF2. Only bare C atoms and chains become graphite, so any other fragments can jam the face, and delay that by over 100 K."}, {"member": "Ru(CH3)Cp(CO)2", "note": "Perhaps lower in rev-vdW-DF2, r²SCAN+rVV10, optB88-vdW and RPBE. The precursor's carbon has no sink in the model's main runs, so any that stays shuts the face, and limits the growth by assumption. A lack of deposition by the precursor alone, or a window's upper end, is therefore no sign that it's stable. In the other limit, if its carbon can also become graphite with no barrier, which may be too easy, the precursor alone first goes on depositing at 400 °C in rev-vdW-DF2. Only bare C atoms and chains become graphite, so any other fragments can jam the face, and delay that by over 100 K."}, {"member": "Ru(CO)5", "note": "None up to 923 K in RPBE. The precursor's carbon has no sink in the model's main runs, so any that stays shuts the face, and limits the growth by assumption. A lack of deposition by the precursor alone, or a window's upper end, is therefore no sign that it's stable. In the other limit, if its carbon can also become graphite with no barrier, which may be too easy, the precursor alone first goes on depositing at 75 °C in rev-vdW-DF2. Only bare C atoms and chains become graphite, so any other fragments can jam the face, and delay that by over 100 K.", "rev-vdW-DF2": 848.0, "r²SCAN+rVV10": 898.0, "optB88-vdW": 848.0}, {"member": "Ru(EtCp)(dmpd)", "note": "None up to 923 K in RPBE. Perhaps lower in rev-vdW-DF2, r²SCAN+rVV10 and optB88-vdW. The precursor's carbon has no sink in the model's main runs, so any that stays shuts the face, and limits the growth by assumption. A lack of deposition by the precursor alone, or a window's upper end, is therefore no sign that it's stable. In the other limit, if its carbon can also become graphite with no barrier, which may be too easy, the precursor alone first goes on depositing at 250 °C in rev-vdW-DF2. Only bare C atoms and chains become graphite, so any other fragments can jam the face, and delay that by over 100 K."}, {"member": "Ru(EtCp)2", "note": "None up to 923 K in RPBE. Perhaps lower in rev-vdW-DF2, r²SCAN+rVV10 and optB88-vdW. The precursor's carbon has no sink in the model's main runs, so any that stays shuts the face, and limits the growth by assumption. A lack of deposition by the precursor alone, or a window's upper end, is therefore no sign that it's stable. In the other limit, if its carbon can also become graphite with no barrier, which may be too easy, the precursor alone first goes on depositing at 250 °C in rev-vdW-DF2. Only bare C atoms and chains become graphite, so any other fragments can jam the face, and delay that by over 100 K."}, {"member": "Ru(Me-amd)2(CO)2", "note": "Perhaps lower in rev-vdW-DF2, r²SCAN+rVV10, optB88-vdW and RPBE. As the precursor lands, a ligand already lets go of much of its hold on the metal, so its binding includes that, and its first barriers aren't those of the whole molecule. Whether a search finds such a form is partly chance, and can make similar precursors' binding differ by over 2 eV. The precursor's carbon has no sink in the model's main runs, so any that stays shuts the face, and limits the growth by assumption. A lack of deposition by the precursor alone, or a window's upper end, is therefore no sign that it's stable. Only bare C atoms and chains become graphite, so any other fragments can jam the face, and delay that by over 100 K."}, {"member": "Ru(MeCp)2", "note": "None up to 923 K in RPBE. Perhaps lower in rev-vdW-DF2, r²SCAN+rVV10 and optB88-vdW. The precursor's carbon has no sink in the model's main runs, so any that stays shuts the face, and limits the growth by assumption. A lack of deposition by the precursor alone, or a window's upper end, is therefore no sign that it's stable. In the other limit, if its carbon can also become graphite with no barrier, which may be too easy, the precursor alone first goes on depositing at 375 °C in rev-vdW-DF2. Only bare C atoms and chains become graphite, so any other fragments can jam the face, and delay that by over 100 K."}, {"member": "Ru(PhEt)(chd)", "note": "None up to 923 K in RPBE. Perhaps lower in rev-vdW-DF2, r²SCAN+rVV10 and optB88-vdW. The precursor's carbon has no sink in the model's main runs, so any that stays shuts the face, and limits the growth by assumption. A lack of deposition by the precursor alone, or a window's upper end, is therefore no sign that it's stable. Only bare C atoms and chains become graphite, so any other fragments can jam the face, and delay that by over 100 K."}, {"member": "Ru(acac)2(CO)2", "note": "None up to 923 K in RPBE. Perhaps lower in rev-vdW-DF2, r²SCAN+rVV10 and optB88-vdW. The precursor's carbon has no sink in the model's main runs, so any that stays shuts the face, and limits the growth by assumption. A lack of deposition by the precursor alone, or a window's upper end, is therefore no sign that it's stable. Only bare C atoms and chains become graphite, so any other fragments can jam the face, and delay that by over 100 K."}, {"member": "Ru(acac)3", "note": "None up to 923 K in RPBE. Perhaps lower in rev-vdW-DF2, r²SCAN+rVV10 and optB88-vdW. The precursor's carbon has no sink in the model's main runs, so any that stays shuts the face, and limits the growth by assumption. A lack of deposition by the precursor alone, or a window's upper end, is therefore no sign that it's stable. Only bare C atoms and chains become graphite, so any other fragments can jam the face, and delay that by over 100 K."}, {"member": "Ru(chd)(CO)3", "note": "The precursor's carbon has no sink in the model's main runs, so any that stays shuts the face, and limits the growth by assumption. A lack of deposition by the precursor alone, or a window's upper end, is therefore no sign that it's stable. In the other limit, if its carbon can also become graphite with no barrier, which may be too easy, the precursor alone first goes on depositing at 100 °C in rev-vdW-DF2. Only bare C atoms and chains become graphite, so any other fragments can jam the face, and delay that by over 100 K.", "rev-vdW-DF2": 598.0, "optB88-vdW": 573.0}, {"member": "Ru(cod)(CO)3", "note": "Perhaps lower in rev-vdW-DF2, r²SCAN+rVV10, optB88-vdW and RPBE. The precursor's carbon has no sink in the model's main runs, so any that stays shuts the face, and limits the growth by assumption. A lack of deposition by the precursor alone, or a window's upper end, is therefore no sign that it's stable. Only bare C atoms and chains become graphite, so any other fragments can jam the face, and delay that by over 100 K."}, {"member": "Ru(cymene)(chd)", "note": "None up to 923 K in RPBE. Perhaps lower in rev-vdW-DF2, r²SCAN+rVV10 and optB88-vdW. The precursor's carbon has no sink in the model's main runs, so any that stays shuts the face, and limits the growth by assumption. A lack of deposition by the precursor alone, or a window's upper end, is therefore no sign that it's stable. In the other limit, if its carbon can also become graphite with no barrier, which may be too easy, the precursor alone first goes on depositing at 250 °C in rev-vdW-DF2. Only bare C atoms and chains become graphite, so any other fragments can jam the face, and delay that by over 100 K."}, {"member": "Ru(cymene)(tmm)", "note": "None up to 923 K in RPBE. Perhaps lower in rev-vdW-DF2, r²SCAN+rVV10 and optB88-vdW. The precursor's carbon has no sink in the model's main runs, so any that stays shuts the face, and limits the growth by assumption. A lack of deposition by the precursor alone, or a window's upper end, is therefore no sign that it's stable. In the other limit, if its carbon can also become graphite with no barrier, which may be too easy, the precursor alone first goes on depositing at 250 °C in rev-vdW-DF2. Only bare C atoms and chains become graphite, so any other fragments can jam the face, and delay that by over 100 K."}, {"member": "Ru(dmbd)(CO)3", "note": "Perhaps lower in rev-vdW-DF2, r²SCAN+rVV10, optB88-vdW and RPBE. The precursor's carbon has no sink in the model's main runs, so any that stays shuts the face, and limits the growth by assumption. A lack of deposition by the precursor alone, or a window's upper end, is therefore no sign that it's stable. Only bare C atoms and chains become graphite, so any other fragments can jam the face, and delay that by over 100 K."}, {"member": "Ru(dmpd)2", "note": "None up to 923 K in RPBE. Perhaps lower in rev-vdW-DF2, r²SCAN+rVV10 and optB88-vdW. The precursor's carbon has no sink in the model's main runs, so any that stays shuts the face, and limits the growth by assumption. A lack of deposition by the precursor alone, or a window's upper end, is therefore no sign that it's stable. In the other limit, if its carbon can also become graphite with no barrier, which may be too easy, the precursor alone first goes on depositing at 200 °C in rev-vdW-DF2. Only bare C atoms and chains become graphite, so any other fragments can jam the face, and delay that by over 100 K."}, {"member": "Ru(hfac)2(CO)2", "note": "None up to 923 K in RPBE. Perhaps lower in optB88-vdW. The precursor's carbon has no sink in the model's main runs, so any that stays shuts the face, and limits the growth by assumption. A lack of deposition by the precursor alone, or a window's upper end, is therefore no sign that it's stable. In the other limit, if its carbon can also become graphite with no barrier, which may be too easy, the precursor alone still stops up to 650 °C in rev-vdW-DF2. Other residues, or fragments that don't reach bare C, can still shut the face, so that is no sign of stability either.", "rev-vdW-DF2": 348.0}, {"member": "Ru(tmm)(CO)3", "note": "Perhaps lower in rev-vdW-DF2, r²SCAN+rVV10, optB88-vdW and RPBE. The precursor's carbon has no sink in the model's main runs, so any that stays shuts the face, and limits the growth by assumption. A lack of deposition by the precursor alone, or a window's upper end, is therefore no sign that it's stable. Only bare C atoms and chains become graphite, so any other fragments can jam the face, and delay that by over 100 K."}, {"member": "Ru3(CO)12", "note": "None up to 923 K in RPBE. The precursor's carbon has no sink in the model's main runs, so any that stays shuts the face, and limits the growth by assumption. A lack of deposition by the precursor alone, or a window's upper end, is therefore no sign that it's stable. In the other limit, if its carbon can also become graphite with no barrier, which may be too easy, the precursor alone first goes on depositing at 100 °C in rev-vdW-DF2. Only bare C atoms and chains become graphite, so any other fragments can jam the face, and delay that by over 100 K.", "rev-vdW-DF2": 848.0, "r²SCAN+rVV10": 898.0, "optB88-vdW": 848.0}, {"member": "RuCp2", "note": "None up to 923 K in RPBE. Perhaps lower in rev-vdW-DF2, r²SCAN+rVV10 and optB88-vdW. The precursor's carbon has no sink in the model's main runs, so any that stays shuts the face, and limits the growth by assumption. A lack of deposition by the precursor alone, or a window's upper end, is therefore no sign that it's stable. In the other limit, if its carbon can also become graphite with no barrier, which may be too easy, the precursor alone first goes on depositing at 375 °C in rev-vdW-DF2. Only bare C atoms and chains become graphite, so any other fragments can jam the face, and delay that by over 100 K."}, {"member": "[RuCl2(CO)3]2", "note": "None up to 923 K in rev-vdW-DF2, r²SCAN+rVV10, optB88-vdW and RPBE. The precursor's carbon has no sink in the model's main runs, so any that stays shuts the face, and limits the growth by assumption. A lack of deposition by the precursor alone, or a window's upper end, is therefore no sign that it's stable. Only bare C atoms and chains become graphite, so any other fragments can jam the face, and delay that by over 100 K. RuCl3 (which is assumed to be as volatile as RuI3) leaves as fast as its vapour pressure in the model allows at 425 to 475 °C in rev-vdW-DF2; 375 to 550 °C in r²SCAN+rVV10; 425 to 525 °C in optB88-vdW. That rate is an upper bound, and the pressure can be several powers of ten off, so any etching, onset or end of growth there is unsure."}]}, {"quantity": "the lowest temperature at which the precursor by itself goes on depositing if its carbon can also become graphite with no barrier, in K", "methods_and_checks": ["Our own mean-field simulations of thermal ALD on one face of the film, every 25 °C from 50 to 650 °C, with rate constants from plane-wave DFT: rev-vdW-DF2's structures and vibrations, and each functional's single points. Doses are 10 Pa of the precursor for 2 s and 100 Pa of each co-reactant for 10 s. optB88-vdW is close kin to rev-vdW-DF2, and RPBE has no dispersion, which can give a molecule a false barrier to landing. The model has only the film's own surface and buries free carbon only where a quantity says so, so it can miss the decomposition that ends a real window. It assumes that by-products never return, so that an uphill cycle can run, that a dose of Si or B limits itself, and that just one layer of a compound film can react in a cycle, and mixes freely. It also assumes that H and a co-reactant's own species don't crowd the precursor's, though in DFT's layers they do. Many windows rest on that, so a note gives rev-vdW-DF2's value with shared crowding where it differs. Each cycle has its own list of steps, whose choice can change a carbon-bearing precursor's growth hundreds of times, and decide whether there is any. A full layer can jam, since a step's products need their whole size in it, which can give a false lack of growth. Growth can be very sensitive to those sizes: making one residue 7% smaller cut one cycle's a hundredfold, and giving fragments that differ only in H their own sizes, in place of one, moved some onsets by over 200 K, in several functionals alike. Growth counts as the film's where it's near its composition, the precursor doesn't go on depositing with its residues, and no one foreign solid stays favoured, with over one atom a nm² of its foreign elements on the face, through all the doses (in unlimited growth, the precursor's) of the last cycle, or of most of the last ones where they swing. One usually is after some dose, so a real film may be impure. Growth doesn't count as self-limited where a longer dose of the precursor, or of a co-reactant with Al or Zn, was found to raise the deposit steeply, to several layers. All four functionals put every checked deposition from a halide, a carbonyl or RuO4 too far uphill, by about half of its enthalpy's mean size, so a lack of growth, or etching, may be false even where they agree. This model missed our pass mark against published processes (70% of each outcome right, and temperatures within 50 K, better than guessing their median and 75% in order). So did an earlier version, whose cases guided its changes. It ran at its own doses, on flat faces, and is fitted to no case, but wasn't built blind to any. Growth counted, self-limited or not, at any temperature that the paper tried, unless one foreign solid stayed favoured. The figures are rev-vdW-DF2's. Its new cases are too few for a pass. Of 6 processes that grew the metal, it grew it in 3, but all of those are just old cases with one more dose. In 6 that grew an oxide or a nitride, it grew no metal, but nothing else either. For 7 precursors, its temperatures of decomposition were a mean 219 K from the published ones (42% of the absolute temperature; +162 K with its sign), or 120 K (23%; +40 K) if their carbon can become graphite, against 85 K for guessing their median. Many of the published ones are only upper bounds, and one is disputed. On the old cases, which are no test of the changes, it grew the metal in 19 of the 24 that did (RPBE in 4, and rev-vdW-DF2 in 2 if every adsorbate crowds every other), and wrongly in 3 of the 11 that didn't. It was off by 78 K (16%; +58 K) in 18 lowest reported temperatures of growth, against 47 K for guessing, and by 267 K (50%; +255 K) in 8 of decomposition, or 126 K (24%; +37 K) with graphite, against 86 K. Temperatures outside 50 to 650 °C count as those ends, and without graphite 9 of the 15 precursors didn't decompose below 650 °C. Most of the processes that grew the metal burn the ligands of Ru, Rh or Ir, and none confirms the model's growth from a chloride, or of a silicide or an aluminide. The model also missed our pass mark on published processes for Co, Cu, Ni, Pt, W and four nitrides, with no silicide or aluminide among them. They were listed beforehand, but the model was then changed after runs on closely related cycles, and a few weren't calculated. In rev-vdW-DF2 it grew the metal in 13 of 15 that did (7 if every adsorbate crowds every other, and 4 in RPBE), though two of those were only a Cu precursor's own decomposition. The count stayed at 13 until more of nitrogen's steps were added, which made it 14, but that came after these results had been seen, so the gain is no test. It grew the metal in just 2 of 12 more that had been set aside as poorer tests. It grew a conducting nitride in 2 of 10 that did, and only from 450 °C. Of 28 that gave an oxide, another nitride or nothing, it wrongly grew the conductor in 11 (4 with that crowding), and nothing in 14. With O₂ or O₃ as the only co-reactant, all 12 processes of Co, Cu, Ni and W really gave oxides, but it gave the metal in 7. It was off by a mean 122 K (23% of the absolute temperature; +89 K with its sign) in 11 lowest reported temperatures of growth, most of all on the nitrides, against 79 K for guessing their median. In 11 temperatures of decomposition, many only bounds and none on Cu or Ni, it was off by 264 K (51%; +264 K), or 135 K (26%; +84 K) with graphite, against 66 K. Those figures count as 650 °C the 2 that didn't grow below that, and the 7 that didn't decompose (1 with graphite)."], "members": [{"member": "Ru(C2H5)Cp(CO)2", "note": "The precursor's carbon has no sink in the model's main runs, so any that stays shuts the face, and limits the growth by assumption. A lack of deposition by the precursor alone, or a window's upper end, is therefore no sign that it's stable. In the other limit, if its carbon can also become graphite with no barrier, which may be too easy, the precursor alone first goes on depositing at 375 °C in rev-vdW-DF2. Only bare C atoms and chains become graphite, so any other fragments can jam the face, and delay that by over 100 K.", "rev-vdW-DF2": 648.0, "r²SCAN+rVV10": 673.0, "RPBE": 573.0}, {"member": "Ru(C6H6)(chd)", "note": "No temperature can be given in RPBE. Perhaps lower in rev-vdW-DF2, r²SCAN+rVV10 and optB88-vdW. The precursor's carbon has no sink in the model's main runs, so any that stays shuts the face, and limits the growth by assumption. A lack of deposition by the precursor alone, or a window's upper end, is therefore no sign that it's stable. In the other limit, if its carbon can also become graphite with no barrier, which may be too easy, the precursor alone first goes on depositing at 50 °C in rev-vdW-DF2. Only bare C atoms and chains become graphite, so any other fragments can jam the face, and delay that by over 100 K."}, {"member": "Ru(C6H6)(tmm)", "note": "No temperature can be given in RPBE. The precursor's carbon has no sink in the model's main runs, so any that stays shuts the face, and limits the growth by assumption. A lack of deposition by the precursor alone, or a window's upper end, is therefore no sign that it's stable. Only bare C atoms and chains become graphite, so any other fragments can jam the face, and delay that by over 100 K.", "rev-vdW-DF2": 548.0, "r²SCAN+rVV10": 523.0, "optB88-vdW": 548.0}, {"member": "Ru(CH2CHCH2)2(cod)", "note": "No temperature can be given in RPBE. The precursor's carbon has no sink in the model's main runs, so any that stays shuts the face, and limits the growth by assumption. A lack of deposition by the precursor alone, or a window's upper end, is therefore no sign that it's stable. In the other limit, if its carbon can also become graphite with no barrier, which may be too easy, the precursor alone first goes on depositing at 350 °C in rev-vdW-DF2. Only bare C atoms and chains become graphite, so any other fragments can jam the face, and delay that by over 100 K.", "r²SCAN+rVV10": 648.0, "optB88-vdW": 598.0}, {"member": "Ru(CH2CHCHCH2)(CO)3", "note": "As the precursor lands, a ligand already lets go of much of its hold on the metal, so its binding includes that, and its first barriers aren't those of the whole molecule. Whether a search finds such a form is partly chance, and can make similar precursors' binding differ by over 2 eV. The precursor's carbon has no sink in the model's main runs, so any that stays shuts the face, and limits the growth by assumption. A lack of deposition by the precursor alone, or a window's upper end, is therefore no sign that it's stable. In the other limit, if its carbon can also become graphite with no barrier, which may be too easy, the precursor alone first goes on depositing at 250 °C in rev-vdW-DF2. Only bare C atoms and chains become graphite, so any other fragments can jam the face, and delay that by over 100 K.", "rev-vdW-DF2": 523.0, "r²SCAN+rVV10": 523.0, "optB88-vdW": 523.0, "RPBE": 448.0}, {"member": "Ru(CH2CHCHCH2)(PhEt)", "note": "As the precursor lands, a ligand already lets go of much of its hold on the metal, so its binding includes that, and its first barriers aren't those of the whole molecule. Whether a search finds such a form is partly chance, and can make similar precursors' binding differ by over 2 eV. The precursor's carbon has no sink in the model's main runs, so any that stays shuts the face, and limits the growth by assumption. A lack of deposition by the precursor alone, or a window's upper end, is therefore no sign that it's stable. In the other limit, if its carbon can also become graphite with no barrier, which may be too easy, the precursor alone first goes on depositing at 200 °C in rev-vdW-DF2. Only bare C atoms and chains become graphite, so any other fragments can jam the face, and delay that by over 100 K.", "rev-vdW-DF2": 473.0, "r²SCAN+rVV10": 498.0, "optB88-vdW": 523.0, "RPBE": 448.0}, {"member": "Ru(CH3)Cp(CO)2", "note": "With shared crowding, 648 K. The precursor's carbon has no sink in the model's main runs, so any that stays shuts the face, and limits the growth by assumption. A lack of deposition by the precursor alone, or a window's upper end, is therefore no sign that it's stable. In the other limit, if its carbon can also become graphite with no barrier, which may be too easy, the precursor alone first goes on depositing at 400 °C in rev-vdW-DF2. Only bare C atoms and chains become graphite, so any other fragments can jam the face, and delay that by over 100 K.", "rev-vdW-DF2": 673.0, "r²SCAN+rVV10": 723.0, "optB88-vdW": 673.0, "RPBE": 573.0}, {"member": "Ru(CO)5", "note": "Perhaps lower in optB88-vdW and RPBE. The precursor's carbon has no sink in the model's main runs, so any that stays shuts the face, and limits the growth by assumption. A lack of deposition by the precursor alone, or a window's upper end, is therefore no sign that it's stable. In the other limit, if its carbon can also become graphite with no barrier, which may be too easy, the precursor alone first goes on depositing at 75 °C in rev-vdW-DF2. Only bare C atoms and chains become graphite, so any other fragments can jam the face, and delay that by over 100 K.", "rev-vdW-DF2": 348.0, "r²SCAN+rVV10": 398.0}, {"member": "Ru(EtCp)(dmpd)", "note": "No temperature can be given in RPBE. The precursor's carbon has no sink in the model's main runs, so any that stays shuts the face, and limits the growth by assumption. A lack of deposition by the precursor alone, or a window's upper end, is therefore no sign that it's stable. In the other limit, if its carbon can also become graphite with no barrier, which may be too easy, the precursor alone first goes on depositing at 250 °C in rev-vdW-DF2. Only bare C atoms and chains become graphite, so any other fragments can jam the face, and delay that by over 100 K.", "rev-vdW-DF2": 523.0, "r²SCAN+rVV10": 548.0, "optB88-vdW": 523.0}, {"member": "Ru(EtCp)2", "note": "No temperature can be given in RPBE. With shared crowding, 548 K. The precursor's carbon has no sink in the model's main runs, so any that stays shuts the face, and limits the growth by assumption. A lack of deposition by the precursor alone, or a window's upper end, is therefore no sign that it's stable. In the other limit, if its carbon can also become graphite with no barrier, which may be too easy, the precursor alone first goes on depositing at 250 °C in rev-vdW-DF2. Only bare C atoms and chains become graphite, so any other fragments can jam the face, and delay that by over 100 K.", "rev-vdW-DF2": 523.0, "r²SCAN+rVV10": 523.0, "optB88-vdW": 523.0}, {"member": "Ru(Me-amd)2(CO)2", "note": "No temperature can be given in RPBE. As the precursor lands, a ligand already lets go of much of its hold on the metal, so its binding includes that, and its first barriers aren't those of the whole molecule. Whether a search finds such a form is partly chance, and can make similar precursors' binding differ by over 2 eV. The precursor's carbon has no sink in the model's main runs, so any that stays shuts the face, and limits the growth by assumption. A lack of deposition by the precursor alone, or a window's upper end, is therefore no sign that it's stable. Only bare C atoms and chains become graphite, so any other fragments can jam the face, and delay that by over 100 K.", "rev-vdW-DF2": 448.0, "r²SCAN+rVV10": 473.0, "optB88-vdW": 448.0}, {"member": "Ru(MeCp)2", "note": "No temperature can be given in RPBE. The precursor's carbon has no sink in the model's main runs, so any that stays shuts the face, and limits the growth by assumption. A lack of deposition by the precursor alone, or a window's upper end, is therefore no sign that it's stable. In the other limit, if its carbon can also become graphite with no barrier, which may be too easy, the precursor alone first goes on depositing at 375 °C in rev-vdW-DF2. Only bare C atoms and chains become graphite, so any other fragments can jam the face, and delay that by over 100 K.", "rev-vdW-DF2": 648.0, "optB88-vdW": 648.0}, {"member": "Ru(PhEt)(chd)", "note": "No temperature can be given in RPBE. With shared crowding, 523 K. The precursor's carbon has no sink in the model's main runs, so any that stays shuts the face, and limits the growth by assumption. A lack of deposition by the precursor alone, or a window's upper end, is therefore no sign that it's stable. Only bare C atoms and chains become graphite, so any other fragments can jam the face, and delay that by over 100 K.", "rev-vdW-DF2": 498.0, "r²SCAN+rVV10": 548.0, "optB88-vdW": 498.0}, {"member": "Ru(acac)2(CO)2", "note": "No temperature can be given in RPBE. The precursor's carbon has no sink in the model's main runs, so any that stays shuts the face, and limits the growth by assumption. A lack of deposition by the precursor alone, or a window's upper end, is therefore no sign that it's stable. Only bare C atoms and chains become graphite, so any other fragments can jam the face, and delay that by over 100 K.", "rev-vdW-DF2": 448.0, "r²SCAN+rVV10": 473.0, "optB88-vdW": 423.0}, {"member": "Ru(acac)3", "note": "No temperature can be given in RPBE. The precursor's carbon has no sink in the model's main runs, so any that stays shuts the face, and limits the growth by assumption. A lack of deposition by the precursor alone, or a window's upper end, is therefore no sign that it's stable. Only bare C atoms and chains become graphite, so any other fragments can jam the face, and delay that by over 100 K.", "rev-vdW-DF2": 448.0, "r²SCAN+rVV10": 498.0, "optB88-vdW": 448.0}, {"member": "Ru(chd)(CO)3", "note": "The precursor's carbon has no sink in the model's main runs, so any that stays shuts the face, and limits the growth by assumption. A lack of deposition by the precursor alone, or a window's upper end, is therefore no sign that it's stable. In the other limit, if its carbon can also become graphite with no barrier, which may be too easy, the precursor alone first goes on depositing at 100 °C in rev-vdW-DF2. Only bare C atoms and chains become graphite, so any other fragments can jam the face, and delay that by over 100 K.", "optB88-vdW": 348.0}, {"member": "Ru(cod)(CO)3", "note": "The precursor's carbon has no sink in the model's main runs, so any that stays shuts the face, and limits the growth by assumption. A lack of deposition by the precursor alone, or a window's upper end, is therefore no sign that it's stable. Only bare C atoms and chains become graphite, so any other fragments can jam the face, and delay that by over 100 K.", "rev-vdW-DF2": 598.0, "optB88-vdW": 673.0}, {"member": "Ru(cymene)(chd)", "note": "No temperature can be given in RPBE. The precursor's carbon has no sink in the model's main runs, so any that stays shuts the face, and limits the growth by assumption. A lack of deposition by the precursor alone, or a window's upper end, is therefore no sign that it's stable. In the other limit, if its carbon can also become graphite with no barrier, which may be too easy, the precursor alone first goes on depositing at 250 °C in rev-vdW-DF2. Only bare C atoms and chains become graphite, so any other fragments can jam the face, and delay that by over 100 K.", "rev-vdW-DF2": 523.0, "r²SCAN+rVV10": 573.0, "optB88-vdW": 498.0}, {"member": "Ru(cymene)(tmm)", "note": "No temperature can be given in RPBE. The precursor's carbon has no sink in the model's main runs, so any that stays shuts the face, and limits the growth by assumption. A lack of deposition by the precursor alone, or a window's upper end, is therefore no sign that it's stable. In the other limit, if its carbon can also become graphite with no barrier, which may be too easy, the precursor alone first goes on depositing at 250 °C in rev-vdW-DF2. Only bare C atoms and chains become graphite, so any other fragments can jam the face, and delay that by over 100 K.", "rev-vdW-DF2": 523.0, "r²SCAN+rVV10": 573.0, "optB88-vdW": 523.0}, {"member": "Ru(dmbd)(CO)3", "note": "With shared crowding, 573 K. The precursor's carbon has no sink in the model's main runs, so any that stays shuts the face, and limits the growth by assumption. A lack of deposition by the precursor alone, or a window's upper end, is therefore no sign that it's stable. Only bare C atoms and chains become graphite, so any other fragments can jam the face, and delay that by over 100 K.", "rev-vdW-DF2": 548.0, "r²SCAN+rVV10": 548.0, "optB88-vdW": 548.0, "RPBE": 473.0}, {"member": "Ru(dmpd)2", "note": "No temperature can be given in RPBE. The precursor's carbon has no sink in the model's main runs, so any that stays shuts the face, and limits the growth by assumption. A lack of deposition by the precursor alone, or a window's upper end, is therefore no sign that it's stable. In the other limit, if its carbon can also become graphite with no barrier, which may be too easy, the precursor alone first goes on depositing at 200 °C in rev-vdW-DF2. Only bare C atoms and chains become graphite, so any other fragments can jam the face, and delay that by over 100 K.", "rev-vdW-DF2": 473.0, "r²SCAN+rVV10": 498.0, "optB88-vdW": 473.0}, {"member": "Ru(hfac)2(CO)2", "note": "No temperature can be given in rev-vdW-DF2, r²SCAN+rVV10, optB88-vdW and RPBE. The precursor's carbon has no sink in the model's main runs, so any that stays shuts the face, and limits the growth by assumption. A lack of deposition by the precursor alone, or a window's upper end, is therefore no sign that it's stable. In the other limit, if its carbon can also become graphite with no barrier, which may be too easy, the precursor alone still stops up to 650 °C in rev-vdW-DF2. Other residues, or fragments that don't reach bare C, can still shut the face, so that is no sign of stability either."}, {"member": "Ru(tmm)(CO)3", "note": "The precursor's carbon has no sink in the model's main runs, so any that stays shuts the face, and limits the growth by assumption. A lack of deposition by the precursor alone, or a window's upper end, is therefore no sign that it's stable. Only bare C atoms and chains become graphite, so any other fragments can jam the face, and delay that by over 100 K.", "rev-vdW-DF2": 573.0, "r²SCAN+rVV10": 598.0, "optB88-vdW": 573.0, "RPBE": 473.0}, {"member": "Ru3(CO)12", "note": "Perhaps lower in RPBE. The precursor's carbon has no sink in the model's main runs, so any that stays shuts the face, and limits the growth by assumption. A lack of deposition by the precursor alone, or a window's upper end, is therefore no sign that it's stable. In the other limit, if its carbon can also become graphite with no barrier, which may be too easy, the precursor alone first goes on depositing at 100 °C in rev-vdW-DF2. Only bare C atoms and chains become graphite, so any other fragments can jam the face, and delay that by over 100 K.", "r²SCAN+rVV10": 398.0, "optB88-vdW": 348.0}, {"member": "RuCp2", "note": "No temperature can be given in RPBE. The precursor's carbon has no sink in the model's main runs, so any that stays shuts the face, and limits the growth by assumption. A lack of deposition by the precursor alone, or a window's upper end, is therefore no sign that it's stable. In the other limit, if its carbon can also become graphite with no barrier, which may be too easy, the precursor alone first goes on depositing at 375 °C in rev-vdW-DF2. Only bare C atoms and chains become graphite, so any other fragments can jam the face, and delay that by over 100 K.", "rev-vdW-DF2": 648.0, "r²SCAN+rVV10": 673.0}, {"member": "[RuCl2(CO)3]2", "note": "The precursor's carbon has no sink in the model's main runs, so any that stays shuts the face, and limits the growth by assumption. A lack of deposition by the precursor alone, or a window's upper end, is therefore no sign that it's stable. Only bare C atoms and chains become graphite, so any other fragments can jam the face, and delay that by over 100 K. RuCl3 (which is assumed to be as volatile as RuI3) leaves as fast as its vapour pressure in the model allows at 425 to 475 °C in rev-vdW-DF2; 375 to 550 °C in r²SCAN+rVV10; 425 to 525 °C in optB88-vdW. That rate is an upper bound, and the pressure can be several powers of ten off, so any etching, onset or end of growth there is unsure.", "rev-vdW-DF2": 573.0, "optB88-vdW": 598.0}]}, {"quantity": "the width of the film's window of self-limited growth up to 400 °C, in K (25 for each temperature in it)", "methods_and_checks": ["Our own mean-field simulations of thermal ALD on one face of the film, every 25 °C from 50 to 650 °C, with rate constants from plane-wave DFT: rev-vdW-DF2's structures and vibrations, and each functional's single points. Doses are 10 Pa of the precursor for 2 s and 100 Pa of each co-reactant for 10 s. optB88-vdW is close kin to rev-vdW-DF2, and RPBE has no dispersion, which can give a molecule a false barrier to landing. The model has only the film's own surface and buries free carbon only where a quantity says so, so it can miss the decomposition that ends a real window. It assumes that by-products never return, so that an uphill cycle can run, that a dose of Si or B limits itself, and that just one layer of a compound film can react in a cycle, and mixes freely. It also assumes that H and a co-reactant's own species don't crowd the precursor's, though in DFT's layers they do. Many windows rest on that, so a note gives rev-vdW-DF2's value with shared crowding where it differs. Each cycle has its own list of steps, whose choice can change a carbon-bearing precursor's growth hundreds of times, and decide whether there is any. A full layer can jam, since a step's products need their whole size in it, which can give a false lack of growth. Growth can be very sensitive to those sizes: making one residue 7% smaller cut one cycle's a hundredfold, and giving fragments that differ only in H their own sizes, in place of one, moved some onsets by over 200 K, in several functionals alike. Growth counts as the film's where it's near its composition, the precursor doesn't go on depositing with its residues, and no one foreign solid stays favoured, with over one atom a nm² of its foreign elements on the face, through all the doses (in unlimited growth, the precursor's) of the last cycle, or of most of the last ones where they swing. One usually is after some dose, so a real film may be impure. Growth doesn't count as self-limited where a longer dose of the precursor, or of a co-reactant with Al or Zn, was found to raise the deposit steeply, to several layers. All four functionals put every checked deposition from a halide, a carbonyl or RuO4 too far uphill, by about half of its enthalpy's mean size, so a lack of growth, or etching, may be false even where they agree. This model missed our pass mark against published processes (70% of each outcome right, and temperatures within 50 K, better than guessing their median and 75% in order). So did an earlier version, whose cases guided its changes. It ran at its own doses, on flat faces, and is fitted to no case, but wasn't built blind to any. Growth counted, self-limited or not, at any temperature that the paper tried, unless one foreign solid stayed favoured. The figures are rev-vdW-DF2's. Its new cases are too few for a pass. Of 6 processes that grew the metal, it grew it in 3, but all of those are just old cases with one more dose. In 6 that grew an oxide or a nitride, it grew no metal, but nothing else either. For 7 precursors, its temperatures of decomposition were a mean 219 K from the published ones (42% of the absolute temperature; +162 K with its sign), or 120 K (23%; +40 K) if their carbon can become graphite, against 85 K for guessing their median. Many of the published ones are only upper bounds, and one is disputed. On the old cases, which are no test of the changes, it grew the metal in 19 of the 24 that did (RPBE in 4, and rev-vdW-DF2 in 2 if every adsorbate crowds every other), and wrongly in 3 of the 11 that didn't. It was off by 78 K (16%; +58 K) in 18 lowest reported temperatures of growth, against 47 K for guessing, and by 267 K (50%; +255 K) in 8 of decomposition, or 126 K (24%; +37 K) with graphite, against 86 K. Temperatures outside 50 to 650 °C count as those ends, and without graphite 9 of the 15 precursors didn't decompose below 650 °C. Most of the processes that grew the metal burn the ligands of Ru, Rh or Ir, and none confirms the model's growth from a chloride, or of a silicide or an aluminide. The model also missed our pass mark on published processes for Co, Cu, Ni, Pt, W and four nitrides, with no silicide or aluminide among them. They were listed beforehand, but the model was then changed after runs on closely related cycles, and a few weren't calculated. In rev-vdW-DF2 it grew the metal in 13 of 15 that did (7 if every adsorbate crowds every other, and 4 in RPBE), though two of those were only a Cu precursor's own decomposition. The count stayed at 13 until more of nitrogen's steps were added, which made it 14, but that came after these results had been seen, so the gain is no test. It grew the metal in just 2 of 12 more that had been set aside as poorer tests. It grew a conducting nitride in 2 of 10 that did, and only from 450 °C. Of 28 that gave an oxide, another nitride or nothing, it wrongly grew the conductor in 11 (4 with that crowding), and nothing in 14. With O₂ or O₃ as the only co-reactant, all 12 processes of Co, Cu, Ni and W really gave oxides, but it gave the metal in 7. It was off by a mean 122 K (23% of the absolute temperature; +89 K with its sign) in 11 lowest reported temperatures of growth, most of all on the nitrides, against 79 K for guessing their median. In 11 temperatures of decomposition, many only bounds and none on Cu or Ni, it was off by 264 K (51%; +264 K), or 135 K (26%; +84 K) with graphite, against 66 K. Those figures count as 650 °C the 2 that didn't grow below that, and the 7 that didn't decompose (1 with graphite)."], "members": [{"member": "Ru(C2H5)Cp(CO)2", "note": "The precursor's carbon has no sink in the model's main runs, so any that stays shuts the face, and limits the growth by assumption. A lack of deposition by the precursor alone, or a window's upper end, is therefore no sign that it's stable. In the other limit, if its carbon can also become graphite with no barrier, which may be too easy, the precursor alone first goes on depositing at 375 °C in rev-vdW-DF2. Only bare C atoms and chains become graphite, so any other fragments can jam the face, and delay that by over 100 K. Such swings need the model's uniform layer, and may not be real.", "r²SCAN+rVV10": 0.0, "optB88-vdW": 0.0, "RPBE": 0.0}, {"member": "Ru(C6H6)(chd)", "note": "The precursor's carbon has no sink in the model's main runs, so any that stays shuts the face, and limits the growth by assumption. A lack of deposition by the precursor alone, or a window's upper end, is therefore no sign that it's stable. In the other limit, if its carbon can also become graphite with no barrier, which may be too easy, the precursor alone first goes on depositing at 50 °C in rev-vdW-DF2. Only bare C atoms and chains become graphite, so any other fragments can jam the face, and delay that by over 100 K. Only thresholds tell the two apart, so it may still rise in step with the dose. ", "r²SCAN+rVV10": 0.0, "optB88-vdW": 0.0, "RPBE": 0.0}, {"member": "Ru(C6H6)(tmm)", "note": "The precursor's carbon has no sink in the model's main runs, so any that stays shuts the face, and limits the growth by assumption. A lack of deposition by the precursor alone, or a window's upper end, is therefore no sign that it's stable. Only bare C atoms and chains become graphite, so any other fragments can jam the face, and delay that by over 100 K.", "optB88-vdW": 0.0, "RPBE": 0.0}, {"member": "Ru(CH2CHCH2)2(cod)", "note": "The precursor's carbon has no sink in the model's main runs, so any that stays shuts the face, and limits the growth by assumption. A lack of deposition by the precursor alone, or a window's upper end, is therefore no sign that it's stable. In the other limit, if its carbon can also become graphite with no barrier, which may be too easy, the precursor alone first goes on depositing at 350 °C in rev-vdW-DF2. Only bare C atoms and chains become graphite, so any other fragments can jam the face, and delay that by over 100 K.", "r²SCAN+rVV10": 0.0, "optB88-vdW": 0.0, "RPBE": 0.0}, {"member": "Ru(CH2CHCHCH2)(CO)3", "note": "As the precursor lands, a ligand already lets go of much of its hold on the metal, so its binding includes that, and its first barriers aren't those of the whole molecule. Whether a search finds such a form is partly chance, and can make similar precursors' binding differ by over 2 eV. The precursor's carbon has no sink in the model's main runs, so any that stays shuts the face, and limits the growth by assumption. A lack of deposition by the precursor alone, or a window's upper end, is therefore no sign that it's stable. In the other limit, if its carbon can also become graphite with no barrier, which may be too easy, the precursor alone first goes on depositing at 250 °C in rev-vdW-DF2. Only bare C atoms and chains become graphite, so any other fragments can jam the face, and delay that by over 100 K.", "optB88-vdW": 0.0, "RPBE": 0.0}, {"member": "Ru(CH2CHCHCH2)(PhEt)", "note": "As the precursor lands, a ligand already lets go of much of its hold on the metal, so its binding includes that, and its first barriers aren't those of the whole molecule. Whether a search finds such a form is partly chance, and can make similar precursors' binding differ by over 2 eV. The precursor's carbon has no sink in the model's main runs, so any that stays shuts the face, and limits the growth by assumption. A lack of deposition by the precursor alone, or a window's upper end, is therefore no sign that it's stable. In the other limit, if its carbon can also become graphite with no barrier, which may be too easy, the precursor alone first goes on depositing at 200 °C in rev-vdW-DF2. Only bare C atoms and chains become graphite, so any other fragments can jam the face, and delay that by over 100 K.", "optB88-vdW": 0.0, "RPBE": 0.0}, {"member": "Ru(CH3)Cp(CO)2", "note": "The precursor's carbon has no sink in the model's main runs, so any that stays shuts the face, and limits the growth by assumption. A lack of deposition by the precursor alone, or a window's upper end, is therefore no sign that it's stable. In the other limit, if its carbon can also become graphite with no barrier, which may be too easy, the precursor alone first goes on depositing at 400 °C in rev-vdW-DF2. Only bare C atoms and chains become graphite, so any other fragments can jam the face, and delay that by over 100 K. At 350 °C in rev-vdW-DF2; 350 to 375 °C in optB88-vdW the cycles don't settle, but swing, and their mean is given. Such swings need the model's uniform layer, and may not be real.", "r²SCAN+rVV10": 0.0, "optB88-vdW": 0.0, "RPBE": 0.0}, {"member": "Ru(CO)5", "note": "The precursor's carbon has no sink in the model's main runs, so any that stays shuts the face, and limits the growth by assumption. A lack of deposition by the precursor alone, or a window's upper end, is therefore no sign that it's stable. In the other limit, if its carbon can also become graphite with no barrier, which may be too easy, the precursor alone first goes on depositing at 75 °C in rev-vdW-DF2. Only bare C atoms and chains become graphite, so any other fragments can jam the face, and delay that by over 100 K. Only thresholds tell the two apart, so it may still rise in step with the dose.", "optB88-vdW": 0.0, "RPBE": 0.0}, {"member": "Ru(EtCp)(dmpd)", "note": "The precursor's carbon has no sink in the model's main runs, so any that stays shuts the face, and limits the growth by assumption. A lack of deposition by the precursor alone, or a window's upper end, is therefore no sign that it's stable. In the other limit, if its carbon can also become graphite with no barrier, which may be too easy, the precursor alone first goes on depositing at 250 °C in rev-vdW-DF2. Only bare C atoms and chains become graphite, so any other fragments can jam the face, and delay that by over 100 K.", "r²SCAN+rVV10": 0.0, "optB88-vdW": 0.0, "RPBE": 0.0}, {"member": "Ru(EtCp)2", "note": "The precursor's carbon has no sink in the model's main runs, so any that stays shuts the face, and limits the growth by assumption. A lack of deposition by the precursor alone, or a window's upper end, is therefore no sign that it's stable. In the other limit, if its carbon can also become graphite with no barrier, which may be too easy, the precursor alone first goes on depositing at 250 °C in rev-vdW-DF2. Only bare C atoms and chains become graphite, so any other fragments can jam the face, and delay that by over 100 K.", "r²SCAN+rVV10": 0.0, "optB88-vdW": 0.0, "RPBE": 0.0}, {"member": "Ru(Me-amd)2(CO)2", "note": "As the precursor lands, a ligand already lets go of much of its hold on the metal, so its binding includes that, and its first barriers aren't those of the whole molecule. Whether a search finds such a form is partly chance, and can make similar precursors' binding differ by over 2 eV. The precursor's carbon has no sink in the model's main runs, so any that stays shuts the face, and limits the growth by assumption. A lack of deposition by the precursor alone, or a window's upper end, is therefore no sign that it's stable. Only bare C atoms and chains become graphite, so any other fragments can jam the face, and delay that by over 100 K.", "optB88-vdW": 0.0, "RPBE": 0.0}, {"member": "Ru(MeCp)2", "note": "The precursor's carbon has no sink in the model's main runs, so any that stays shuts the face, and limits the growth by assumption. A lack of deposition by the precursor alone, or a window's upper end, is therefore no sign that it's stable. In the other limit, if its carbon can also become graphite with no barrier, which may be too easy, the precursor alone first goes on depositing at 375 °C in rev-vdW-DF2. Only bare C atoms and chains become graphite, so any other fragments can jam the face, and delay that by over 100 K.", "r²SCAN+rVV10": 0.0, "optB88-vdW": 0.0, "RPBE": 0.0}, {"member": "Ru(PF3)5", "r²SCAN+rVV10": 0.0, "optB88-vdW": 0.0, "RPBE": 0.0}, {"member": "Ru(PhEt)(chd)", "note": "With shared crowding, 25 K. The precursor's carbon has no sink in the model's main runs, so any that stays shuts the face, and limits the growth by assumption. A lack of deposition by the precursor alone, or a window's upper end, is therefore no sign that it's stable. Only bare C atoms and chains become graphite, so any other fragments can jam the face, and delay that by over 100 K.", "r²SCAN+rVV10": 0.0, "optB88-vdW": 0.0, "RPBE": 0.0}, {"member": "Ru(acac)2(CO)2", "note": "The precursor's carbon has no sink in the model's main runs, so any that stays shuts the face, and limits the growth by assumption. A lack of deposition by the precursor alone, or a window's upper end, is therefore no sign that it's stable. Only bare C atoms and chains become graphite, so any other fragments can jam the face, and delay that by over 100 K.", "optB88-vdW": 0.0, "RPBE": 0.0}, {"member": "Ru(acac)3", "note": "The precursor's carbon has no sink in the model's main runs, so any that stays shuts the face, and limits the growth by assumption. A lack of deposition by the precursor alone, or a window's upper end, is therefore no sign that it's stable. Only bare C atoms and chains become graphite, so any other fragments can jam the face, and delay that by over 100 K.", "optB88-vdW": 0.0, "RPBE": 0.0}, {"member": "Ru(chd)(CO)3", "note": "The precursor's carbon has no sink in the model's main runs, so any that stays shuts the face, and limits the growth by assumption. A lack of deposition by the precursor alone, or a window's upper end, is therefore no sign that it's stable. In the other limit, if its carbon can also become graphite with no barrier, which may be too easy, the precursor alone first goes on depositing at 100 °C in rev-vdW-DF2. Only bare C atoms and chains become graphite, so any other fragments can jam the face, and delay that by over 100 K.", "r²SCAN+rVV10": 0.0, "optB88-vdW": 0.0, "RPBE": 0.0}, {"member": "Ru(cod)(CO)3", "note": "The precursor's carbon has no sink in the model's main runs, so any that stays shuts the face, and limits the growth by assumption. A lack of deposition by the precursor alone, or a window's upper end, is therefore no sign that it's stable. Only bare C atoms and chains become graphite, so any other fragments can jam the face, and delay that by over 100 K. At 350 °C in r²SCAN+rVV10; 350 °C in optB88-vdW the cycles don't settle, but swing, and their mean is given. Such swings need the model's uniform layer, and may not be real.", "r²SCAN+rVV10": 0.0, "optB88-vdW": 0.0, "RPBE": 0.0}, {"member": "Ru(cymene)(chd)", "note": "The precursor's carbon has no sink in the model's main runs, so any that stays shuts the face, and limits the growth by assumption. A lack of deposition by the precursor alone, or a window's upper end, is therefore no sign that it's stable. In the other limit, if its carbon can also become graphite with no barrier, which may be too easy, the precursor alone first goes on depositing at 250 °C in rev-vdW-DF2. Only bare C atoms and chains become graphite, so any other fragments can jam the face, and delay that by over 100 K.", "r²SCAN+rVV10": 0.0, "optB88-vdW": 0.0, "RPBE": 0.0}, {"member": "Ru(cymene)(tmm)", "note": "The precursor's carbon has no sink in the model's main runs, so any that stays shuts the face, and limits the growth by assumption. A lack of deposition by the precursor alone, or a window's upper end, is therefore no sign that it's stable. In the other limit, if its carbon can also become graphite with no barrier, which may be too easy, the precursor alone first goes on depositing at 250 °C in rev-vdW-DF2. Only bare C atoms and chains become graphite, so any other fragments can jam the face, and delay that by over 100 K.", "r²SCAN+rVV10": 50.0, "optB88-vdW": 0.0, "RPBE": 0.0}, {"member": "Ru(dmbd)(CO)3", "note": "The precursor's carbon has no sink in the model's main runs, so any that stays shuts the face, and limits the growth by assumption. A lack of deposition by the precursor alone, or a window's upper end, is therefore no sign that it's stable. Only bare C atoms and chains become graphite, so any other fragments can jam the face, and delay that by over 100 K.", "optB88-vdW": 0.0, "RPBE": 0.0}, {"member": "Ru(dmpd)2", "note": "The precursor's carbon has no sink in the model's main runs, so any that stays shuts the face, and limits the growth by assumption. A lack of deposition by the precursor alone, or a window's upper end, is therefore no sign that it's stable. In the other limit, if its carbon can also become graphite with no barrier, which may be too easy, the precursor alone first goes on depositing at 200 °C in rev-vdW-DF2. Only bare C atoms and chains become graphite, so any other fragments can jam the face, and delay that by over 100 K.", "optB88-vdW": 0.0, "RPBE": 0.0}, {"member": "Ru(hfac)2(CO)2", "note": "The precursor's carbon has no sink in the model's main runs, so any that stays shuts the face, and limits the growth by assumption. A lack of deposition by the precursor alone, or a window's upper end, is therefore no sign that it's stable. In the other limit, if its carbon can also become graphite with no barrier, which may be too easy, the precursor alone still stops up to 650 °C in rev-vdW-DF2. Other residues, or fragments that don't reach bare C, can still shut the face, so that is no sign of stability either. Such swings need the model's uniform layer, and may not be real.", "r²SCAN+rVV10": 150.0, "optB88-vdW": 0.0, "RPBE": 0.0}, {"member": "Ru(tmm)(CO)3", "note": "The precursor's carbon has no sink in the model's main runs, so any that stays shuts the face, and limits the growth by assumption. A lack of deposition by the precursor alone, or a window's upper end, is therefore no sign that it's stable. Only bare C atoms and chains become graphite, so any other fragments can jam the face, and delay that by over 100 K. ", "r²SCAN+rVV10": 100.0, "optB88-vdW": 0.0, "RPBE": 0.0}, {"member": "Ru3(CO)12", "note": "The precursor's carbon has no sink in the model's main runs, so any that stays shuts the face, and limits the growth by assumption. A lack of deposition by the precursor alone, or a window's upper end, is therefore no sign that it's stable. In the other limit, if its carbon can also become graphite with no barrier, which may be too easy, the precursor alone first goes on depositing at 100 °C in rev-vdW-DF2. Only bare C atoms and chains become graphite, so any other fragments can jam the face, and delay that by over 100 K.", "optB88-vdW": 0.0, "RPBE": 0.0}, {"member": "RuCl4", "note": "With shared crowding, 100 K. RuCl3 (which is assumed to be as volatile as RuI3) leaves as fast as its vapour pressure in the model allows at 400 to 575 °C in rev-vdW-DF2; 350 to 600 °C in r²SCAN+rVV10; 425 to 625 °C in optB88-vdW. That rate is an upper bound, and the pressure can be several powers of ten off, so any etching, onset or end of growth there is unsure. Each functional takes free RuCl4 at its own lowest spin, with 0 unpaired electrons in rev-vdW-DF2, but 4 in r²SCAN+rVV10. On the face they all began from rev-vdW-DF2's spin, so one that favours another may bind it too weakly, by up to several tenths of an eV.", "optB88-vdW": 200.0}, {"member": "RuCp2", "note": "The precursor's carbon has no sink in the model's main runs, so any that stays shuts the face, and limits the growth by assumption. A lack of deposition by the precursor alone, or a window's upper end, is therefore no sign that it's stable. In the other limit, if its carbon can also become graphite with no barrier, which may be too easy, the precursor alone first goes on depositing at 375 °C in rev-vdW-DF2. Only bare C atoms and chains become graphite, so any other fragments can jam the face, and delay that by over 100 K. Such swings need the model's uniform layer, and may not be real.", "r²SCAN+rVV10": 0.0, "optB88-vdW": 0.0, "RPBE": 0.0}, {"member": "RuF5", "note": "With shared crowding, 100 K. That rate is an upper bound, and the pressure can be several powers of ten off, so any etching, onset or end of growth there is unsure. ", "RPBE": 0.0}, {"member": "RuH2(PF3)4", "r²SCAN+rVV10": 0.0, "optB88-vdW": 0.0, "RPBE": 0.0}, {"member": "RuO4", "note": "With shared crowding, 250 K. The model keeps such atoms on top, for another dose to remove, so a real film may be less pure, or that solid. RuO3 leaves as fast as its vapour pressure in the model allows at 425 to 650 °C in rev-vdW-DF2; 625 to 650 °C in r²SCAN+rVV10; 450 to 650 °C in optB88-vdW. That rate is an upper bound, and the pressure can be several powers of ten off, so any etching, onset or end of growth there is unsure."}, {"member": "RuOF4", "note": "With shared crowding, 0 K. At 375 °C rev-vdW-DF2 favours solid RuO2 after RuOF4, by 0.37 eV an atom. The model keeps such atoms on top, for another dose to remove, so a real film may be less pure, or that solid. Its outcome depends on steps whose tops weren't found. That rate is an upper bound, and the pressure can be several powers of ten off, so any etching, onset or end of growth there is unsure. At 150 °C in r²SCAN+rVV10; 100 °C in optB88-vdW the cycles don't settle, but swing, and their mean is given. Such swings need the model's uniform layer, and may not be real. Up to 400 °C the film is etched as RuF4 (which is assumed to be as volatile as RhF4) in only some functionals (350 to 400 °C in RPBE), so that may be their error.", "RPBE": 0.0}, {"member": "[RuCl2(CO)3]2", "note": "The precursor's carbon has no sink in the model's main runs, so any that stays shuts the face, and limits the growth by assumption. A lack of deposition by the precursor alone, or a window's upper end, is therefore no sign that it's stable. Only bare C atoms and chains become graphite, so any other fragments can jam the face, and delay that by over 100 K. RuCl3 (which is assumed to be as volatile as RuI3) leaves as fast as its vapour pressure in the model allows at 425 to 475 °C in rev-vdW-DF2; 375 to 550 °C in r²SCAN+rVV10; 425 to 525 °C in optB88-vdW. That rate is an upper bound, and the pressure can be several powers of ten off, so any etching, onset or end of growth there is unsure."}]}]}